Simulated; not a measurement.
{"series": "Thermal ALD on Mo(110) with CH3CH2OH", "what_changes": "the metal's precursor", "about": "These values are gathered from the members' own records, and the series may have further members that aren't given here. A pair of members is compared in the methods that have both. The methods disagree on it if two put it in opposite orders, each by more than any stated margin, and it's otherwise too close to tell if one is within that margin. Signs are counted likewise. A percentage is null where the mean size is within the margin. Agreement between methods doesn't show that they're right.", "quantities": [{"quantity": "the lowest temperature at which the film grows, limited or not, in K", "methods_and_checks": ["Our own mean-field simulations of thermal ALD on one face of the film, every 25 °C from 50 to 650 °C, with rate constants from plane-wave DFT: rev-vdW-DF2's structures and vibrations, and each functional's single points. Doses are 10 Pa of the precursor for 2 s and 100 Pa of each co-reactant for 10 s. optB88-vdW is close kin to rev-vdW-DF2, and RPBE has no dispersion, which can give a molecule a false barrier to landing. The model has only the film's own surface and buries free carbon only where a quantity says so, so it can miss the decomposition that ends a real window. It assumes that by-products never return, so that an uphill cycle can run, that a dose of Si or B limits itself, and that just one layer of a compound film can react in a cycle, and mixes freely. It also assumes that H and a co-reactant's own species don't crowd the precursor's, though in DFT's layers they do. Many windows rest on that, so a note gives rev-vdW-DF2's value with shared crowding where it differs. Each cycle has its own list of steps, whose choice can change a carbon-bearing precursor's growth hundreds of times, and decide whether there is any. A full layer can jam, since a step's products need their whole size in it, which can give a false lack of growth. Growth can be very sensitive to those sizes: making one residue 7% smaller cut one cycle's a hundredfold, and giving fragments that differ only in H their own sizes, in place of one, moved some onsets by over 200 K, in several functionals alike. Growth counts as the film's where it's near its composition, the precursor doesn't go on depositing with its residues, and no one foreign solid stays favoured, with over one atom a nm² of its foreign elements on the face, through all the doses (in unlimited growth, the precursor's) of the last cycle, or of most of the last ones where they swing. One usually is after some dose, so a real film may be impure. Growth doesn't count as self-limited where a longer dose of the precursor, or of a co-reactant with Al or Zn, was found to raise the deposit steeply, to several layers. All four functionals put every checked deposition from a halide, a carbonyl or RuO4 too far uphill, by about half of its enthalpy's mean size, so a lack of growth, or etching, may be false even where they agree. This model missed our pass mark against published processes (70% of each outcome right, and temperatures within 50 K, better than guessing their median and 75% in order). So did an earlier version, whose cases guided its changes. It ran at its own doses, on flat faces, and is fitted to no case, but wasn't built blind to any. Growth counted, self-limited or not, at any temperature that the paper tried, unless one foreign solid stayed favoured. The figures are rev-vdW-DF2's. Its new cases are too few for a pass. Of 6 processes that grew the metal, it grew it in 3, but all of those are just old cases with one more dose. In 6 that grew an oxide or a nitride, it grew no metal, but nothing else either. For 7 precursors, its temperatures of decomposition were a mean 219 K from the published ones (42% of the absolute temperature; +162 K with its sign), or 120 K (23%; +40 K) if their carbon can become graphite, against 85 K for guessing their median. Many of the published ones are only upper bounds, and one is disputed. On the old cases, which are no test of the changes, it grew the metal in 19 of the 24 that did (RPBE in 4, and rev-vdW-DF2 in 2 if every adsorbate crowds every other), and wrongly in 3 of the 11 that didn't. It was off by 78 K (16%; +58 K) in 18 lowest reported temperatures of growth, against 47 K for guessing, and by 267 K (50%; +255 K) in 8 of decomposition, or 126 K (24%; +37 K) with graphite, against 86 K. Temperatures outside 50 to 650 °C count as those ends, and without graphite 9 of the 15 precursors didn't decompose below 650 °C. Most of the processes that grew the metal burn the ligands of Ru, Rh or Ir, and none confirms the model's growth from a chloride, or of a silicide or an aluminide. The model also missed our pass mark on published processes for Co, Cu, Ni, Pt, W and four nitrides, with no silicide or aluminide among them. They were listed beforehand, but the model was then changed after runs on closely related cycles, and a few weren't calculated. In rev-vdW-DF2 it grew the metal in 13 of 15 that did (7 if every adsorbate crowds every other, and 4 in RPBE), though two of those were only a Cu precursor's own decomposition. The count stayed at 13 until more of nitrogen's steps were added, which made it 14, but that came after these results had been seen, so the gain is no test. It grew the metal in just 2 of 12 more that had been set aside as poorer tests. It grew a conducting nitride in 2 of 10 that did, and only from 450 °C. Of 28 that gave an oxide, another nitride or nothing, it wrongly grew the conductor in 11 (4 with that crowding), and nothing in 14. With O₂ or O₃ as the only co-reactant, all 12 processes of Co, Cu, Ni and W really gave oxides, but it gave the metal in 7. It was off by a mean 122 K (23% of the absolute temperature; +89 K with its sign) in 11 lowest reported temperatures of growth, most of all on the nitrides, against 79 K for guessing their median. In 11 temperatures of decomposition, many only bounds and none on Cu or Ni, it was off by 264 K (51%; +264 K), or 135 K (26%; +84 K) with graphite, against 66 K. Those figures count as 650 °C the 2 that didn't grow below that, and the 7 that didn't decompose (1 with graphite)."], "members": [{"member": "Mo((CH3)3CN)2(N(CH3)2)2", "note": "None up to 923 K in rev-vdW-DF2, r²SCAN+rVV10, optB88-vdW and RPBE. The precursor's carbon has no sink in the model's main runs, so any that stays shuts the face, and limits the growth by assumption. A lack of deposition by the precursor alone, or a window's upper end, is therefore no sign that it's stable. In the other limit, if its carbon can also become graphite with no barrier, which may be too easy, the precursor alone first goes on depositing at 550 °C in rev-vdW-DF2. Only bare C atoms and chains become graphite, so any other fragments can jam the face, and delay that by over 100 K. Near or below the simulated amounts of C*, DFT's layers rebuild the face or react, so their saturation is unsure, and a real face may go on reacting."}, {"member": "Mo((CH3)3CN)2Cl2", "note": "None up to 923 K in rev-vdW-DF2, r²SCAN+rVV10, optB88-vdW and RPBE. The precursor's carbon has no sink in the model's main runs, so any that stays shuts the face, and limits the growth by assumption. A lack of deposition by the precursor alone, or a window's upper end, is therefore no sign that it's stable. In the other limit, if its carbon can also become graphite with no barrier, which may be too easy, the precursor alone first goes on depositing at 625 °C in rev-vdW-DF2. Only bare C atoms and chains become graphite, so any other fragments can jam the face, and delay that by over 100 K."}, {"member": "Mo(C6H6)(CO)3", "note": "None up to 923 K in rev-vdW-DF2, r²SCAN+rVV10, optB88-vdW and RPBE. In optB88-vdW it may lie at a temperature above 673 K whose equations couldn't be integrated. The cycles already deposit from 373 K in RPBE (solid C), and only the favouring of that solid keeps this from counting. How much of it would form wasn't calculated. The precursor's carbon has no sink in the model's main runs, so any that stays shuts the face, and limits the growth by assumption. A lack of deposition by the precursor alone, or a window's upper end, is therefore no sign that it's stable. In the other limit, if its carbon can also become graphite with no barrier, which may be too easy, the precursor alone first goes on depositing at 225 °C in rev-vdW-DF2. Only bare C atoms and chains become graphite, so any other fragments can jam the face, and delay that by over 100 K. Growth counts as self-limited at 200 to 275 °C in RPBE, though it's unlimited at a lower temperature. Only thresholds tell the two apart, so it may still rise in step with the dose."}, {"member": "Mo(C6H6)2", "note": "None up to 923 K in rev-vdW-DF2, r²SCAN+rVV10, optB88-vdW and RPBE. The precursor's carbon has no sink in the model's main runs, so any that stays shuts the face, and limits the growth by assumption. A lack of deposition by the precursor alone, or a window's upper end, is therefore no sign that it's stable. In the other limit, if its carbon can also become graphite with no barrier, which may be too easy, the precursor alone first goes on depositing at 150 °C in rev-vdW-DF2. Only bare C atoms and chains become graphite, so any other fragments can jam the face, and delay that by over 100 K."}, {"member": "Mo(CH2CHCH2)4", "note": "None up to 923 K in rev-vdW-DF2, r²SCAN+rVV10, optB88-vdW and RPBE. As the precursor lands, a ligand already lets go of much of its hold on the metal, so its binding includes that, and its first barriers aren't those of the whole molecule. Whether a search finds such a form is partly chance, and can make similar precursors' binding differ by over 2 eV. The precursor's carbon has no sink in the model's main runs, so any that stays shuts the face, and limits the growth by assumption. A lack of deposition by the precursor alone, or a window's upper end, is therefore no sign that it's stable. In the other limit, if its carbon can also become graphite with no barrier, which may be too easy, the precursor alone first goes on depositing at 225 °C in rev-vdW-DF2. Only bare C atoms and chains become graphite, so any other fragments can jam the face, and delay that by over 100 K."}, {"member": "Mo(CH2CHCH2)Cp(CO)2", "note": "None up to 923 K in rev-vdW-DF2, r²SCAN+rVV10, optB88-vdW and RPBE. As the precursor lands, a ligand already lets go of much of its hold on the metal, so its binding includes that, and its first barriers aren't those of the whole molecule. Whether a search finds such a form is partly chance, and can make similar precursors' binding differ by over 2 eV. The precursor's carbon has no sink in the model's main runs, so any that stays shuts the face, and limits the growth by assumption. A lack of deposition by the precursor alone, or a window's upper end, is therefore no sign that it's stable. In the other limit, if its carbon can also become graphite with no barrier, which may be too easy, the precursor alone first goes on depositing at 525 °C in rev-vdW-DF2. Only bare C atoms and chains become graphite, so any other fragments can jam the face, and delay that by over 100 K."}, {"member": "Mo(CH2CHCHCH2)3", "note": "None up to 923 K in rev-vdW-DF2, r²SCAN+rVV10, optB88-vdW and RPBE. As the precursor lands, a ligand already lets go of much of its hold on the metal, so its binding includes that, and its first barriers aren't those of the whole molecule. Whether a search finds such a form is partly chance, and can make similar precursors' binding differ by over 2 eV. The precursor's carbon has no sink in the model's main runs, so any that stays shuts the face, and limits the growth by assumption. A lack of deposition by the precursor alone, or a window's upper end, is therefore no sign that it's stable. In the other limit, if its carbon can also become graphite with no barrier, which may be too easy, the precursor alone first goes on depositing at 125 °C in rev-vdW-DF2. Only bare C atoms and chains become graphite, so any other fragments can jam the face, and delay that by over 100 K."}, {"member": "Mo(CO)6", "note": "None up to 923 K in rev-vdW-DF2, r²SCAN+rVV10, optB88-vdW and RPBE. How much of it would form wasn't calculated. The precursor's carbon has no sink in the model's main runs, so any that stays shuts the face, and limits the growth by assumption. A lack of deposition by the precursor alone, or a window's upper end, is therefore no sign that it's stable. In the other limit, if its carbon can also become graphite with no barrier, which may be too easy, the precursor alone first goes on depositing at 125 °C in rev-vdW-DF2. Only bare C atoms and chains become graphite, so any other fragments can jam the face, and delay that by over 100 K. Near or below the simulated amounts of O*, DFT's layers rebuild the face or react, so their saturation is unsure, and a real face may go on reacting."}, {"member": "Mo(N(CH3)2)4", "note": "None up to 923 K in rev-vdW-DF2, r²SCAN+rVV10, optB88-vdW and RPBE. The precursor's carbon has no sink in the model's main runs, so any that stays shuts the face, and limits the growth by assumption. A lack of deposition by the precursor alone, or a window's upper end, is therefore no sign that it's stable. In the other limit, if its carbon can also become graphite with no barrier, which may be too easy, the precursor alone first goes on depositing at 525 °C in rev-vdW-DF2. Only bare C atoms and chains become graphite, so any other fragments can jam the face, and delay that by over 100 K."}, {"member": "Mo(PF3)6", "note": "None up to 923 K in rev-vdW-DF2, r²SCAN+rVV10, optB88-vdW and RPBE."}, {"member": "Mo(PhEt)2", "note": "None up to 923 K in rev-vdW-DF2, r²SCAN+rVV10, optB88-vdW and RPBE. The precursor's carbon has no sink in the model's main runs, so any that stays shuts the face, and limits the growth by assumption. A lack of deposition by the precursor alone, or a window's upper end, is therefore no sign that it's stable. In the other limit, if its carbon can also become graphite with no barrier, which may be too easy, the precursor alone first goes on depositing at 200 °C in rev-vdW-DF2. Only bare C atoms and chains become graphite, so any other fragments can jam the face, and delay that by over 100 K."}, {"member": "Mo(PhMe)2", "note": "None up to 923 K in rev-vdW-DF2, r²SCAN+rVV10, optB88-vdW and RPBE. The precursor's carbon has no sink in the model's main runs, so any that stays shuts the face, and limits the growth by assumption. A lack of deposition by the precursor alone, or a window's upper end, is therefore no sign that it's stable. In the other limit, if its carbon can also become graphite with no barrier, which may be too easy, the precursor alone first goes on depositing at 100 °C in rev-vdW-DF2. Only bare C atoms and chains become graphite, so any other fragments can jam the face, and delay that by over 100 K."}, {"member": "Mo(acac)3", "note": "None up to 923 K in rev-vdW-DF2, r²SCAN+rVV10, optB88-vdW and RPBE. As the precursor lands, a ligand already lets go of much of its hold on the metal, so its binding includes that, and its first barriers aren't those of the whole molecule. Whether a search finds such a form is partly chance, and can make similar precursors' binding differ by over 2 eV. The precursor's carbon has no sink in the model's main runs, so any that stays shuts the face, and limits the growth by assumption. A lack of deposition by the precursor alone, or a window's upper end, is therefore no sign that it's stable. In the other limit, if its carbon can also become graphite with no barrier, which may be too easy, the precursor alone first goes on depositing at 625 °C in rev-vdW-DF2. Only bare C atoms and chains become graphite, so any other fragments can jam the face, and delay that by over 100 K."}, {"member": "MoBr4", "note": "None up to 923 K in rev-vdW-DF2, r²SCAN+rVV10, optB88-vdW and RPBE. With shared crowding, 723 K. The cycles already deposit from 773 K in RPBE (solid C), and only the favouring of that solid keeps this from counting. How much of it would form wasn't calculated. Up to 400 °C the film is etched as MoBr3 in only some functionals (375 to 400 °C in RPBE), so that may be their error. At 375 °C that gas's vapour pressure is about 1e-4 Pa in rev-vdW-DF2, 1e-6 Pa in r²SCAN+rVV10, 1e-5 Pa in optB88-vdW and 1e7 Pa in RPBE."}, {"member": "MoCl4", "note": "None up to 923 K in rev-vdW-DF2, r²SCAN+rVV10, optB88-vdW and RPBE. Up to 400 °C the film is etched as MoCl3 in only some functionals (375 to 400 °C in RPBE), so that may be their error. At 375 °C that gas's vapour pressure is about 1e-4 Pa in rev-vdW-DF2, 1e-5 Pa in r²SCAN+rVV10, 1e-5 Pa in optB88-vdW and 1e8 Pa in RPBE."}, {"member": "MoCl5", "note": "None up to 923 K in rev-vdW-DF2, r²SCAN+rVV10, optB88-vdW and RPBE. MoCl4 leaves as fast as its vapour pressure in the model allows at 50 °C in optB88-vdW. That rate is an upper bound, and the pressure can be several powers of ten off, so any etching, onset or end of growth there is unsure. Up to 400 °C the film is etched as MoCl4 in only some functionals (400 °C in RPBE), so that may be their error."}, {"member": "MoCp(CO)2(NO)", "note": "None up to 923 K in rev-vdW-DF2, r²SCAN+rVV10, optB88-vdW and RPBE. The precursor's carbon has no sink in the model's main runs, so any that stays shuts the face, and limits the growth by assumption. A lack of deposition by the precursor alone, or a window's upper end, is therefore no sign that it's stable. In the other limit, if its carbon can also become graphite with no barrier, which may be too easy, the precursor alone first goes on depositing at 575 °C in rev-vdW-DF2. Only bare C atoms and chains become graphite, so any other fragments can jam the face, and delay that by over 100 K."}, {"member": "MoCp2Cl2", "note": "None up to 923 K in rev-vdW-DF2, r²SCAN+rVV10, optB88-vdW and RPBE. As the precursor lands, a ligand already lets go of much of its hold on the metal, so its binding includes that, and its first barriers aren't those of the whole molecule. Whether a search finds such a form is partly chance, and can make similar precursors' binding differ by over 2 eV. The precursor's carbon has no sink in the model's main runs, so any that stays shuts the face, and limits the growth by assumption. A lack of deposition by the precursor alone, or a window's upper end, is therefore no sign that it's stable. In the other limit, if its carbon can also become graphite with no barrier, which may be too easy, the precursor alone first goes on depositing at 400 °C in rev-vdW-DF2. Only bare C atoms and chains become graphite, so any other fragments can jam the face, and delay that by over 100 K."}, {"member": "MoF5", "note": "None up to 923 K in rev-vdW-DF2, r²SCAN+rVV10, optB88-vdW and RPBE. The cycles already deposit from 448 K in r²SCAN+rVV10 (solid C), and only the favouring of that solid keeps this from counting. How much of it would form wasn't calculated. MoF4 leaves as fast as its vapour pressure in the model allows at 100 °C in rev-vdW-DF2; 175 to 225 °C in r²SCAN+rVV10; 150 to 175 °C in optB88-vdW. That rate is an upper bound, and the pressure can be several powers of ten off, so any etching, onset or end of growth there is unsure. Up to 400 °C the film is etched as MoF4 in only some functionals (350 to 400 °C in RPBE), so that may be their error."}, {"member": "MoF6", "note": "None up to 923 K in rev-vdW-DF2, r²SCAN+rVV10, optB88-vdW and RPBE."}, {"member": "MoH2(EtCp)2", "note": "None up to 923 K in rev-vdW-DF2, r²SCAN+rVV10, optB88-vdW and RPBE. As the precursor lands, a ligand already lets go of much of its hold on the metal, so its binding includes that, and its first barriers aren't those of the whole molecule. Whether a search finds such a form is partly chance, and can make similar precursors' binding differ by over 2 eV. The precursor's carbon has no sink in the model's main runs, so any that stays shuts the face, and limits the growth by assumption. A lack of deposition by the precursor alone, or a window's upper end, is therefore no sign that it's stable. In the other limit, if its carbon can also become graphite with no barrier, which may be too easy, the precursor alone first goes on depositing at 200 °C in rev-vdW-DF2. Only bare C atoms and chains become graphite, so any other fragments can jam the face, and delay that by over 100 K."}, {"member": "MoH2Cp2", "note": "None up to 923 K in rev-vdW-DF2, r²SCAN+rVV10, optB88-vdW and RPBE. As the precursor lands, a ligand already lets go of much of its hold on the metal, so its binding includes that, and its first barriers aren't those of the whole molecule. Whether a search finds such a form is partly chance, and can make similar precursors' binding differ by over 2 eV. The precursor's carbon has no sink in the model's main runs, so any that stays shuts the face, and limits the growth by assumption. A lack of deposition by the precursor alone, or a window's upper end, is therefore no sign that it's stable. In the other limit, if its carbon can also become graphite with no barrier, which may be too easy, the precursor alone first goes on depositing at 75 °C in rev-vdW-DF2. Only bare C atoms and chains become graphite, so any other fragments can jam the face, and delay that by over 100 K."}, {"member": "MoHCp(CO)3", "note": "None up to 923 K in rev-vdW-DF2, r²SCAN+rVV10, optB88-vdW and RPBE. The precursor's carbon has no sink in the model's main runs, so any that stays shuts the face, and limits the growth by assumption. A lack of deposition by the precursor alone, or a window's upper end, is therefore no sign that it's stable. In the other limit, if its carbon can also become graphite with no barrier, which may be too easy, the precursor alone first goes on depositing at 250 °C in rev-vdW-DF2. Only bare C atoms and chains become graphite, so any other fragments can jam the face, and delay that by over 100 K."}, {"member": "MoI4", "note": "None up to 923 K in rev-vdW-DF2, r²SCAN+rVV10 and optB88-vdW. With shared crowding, 523 K. The cycles already deposit from 523 K in rev-vdW-DF2 (solid C), 648 K in r²SCAN+rVV10 (solid C) and 548 K in optB88-vdW (solid C), and only the favouring of that solid keeps this from counting. How much of it would form wasn't calculated. MoI3 leaves as fast as its vapour pressure in the model allows at 400 to 425 °C in rev-vdW-DF2; 425 to 525 °C in r²SCAN+rVV10; 425 to 450 °C in optB88-vdW. That rate is an upper bound, and the pressure can be several powers of ten off, so any etching, onset or end of growth there is unsure. In rev-vdW-DF2 MoI4's dose is over 10,000 times its vapour pressure at 50 to 75 °C, so it would probably just condense there. The model doesn't let it, so any growth there may be false. Whether the film grows up to 400 °C in rev-vdW-DF2 is reversed if a metal atom can join or leave the film with one halogen, as at a kink.", "RPBE": 448.0}, {"member": "MoO2(acac)2", "note": "None up to 923 K in rev-vdW-DF2, r²SCAN+rVV10, optB88-vdW and RPBE. The precursor's carbon has no sink in the model's main runs, so any that stays shuts the face, and limits the growth by assumption. A lack of deposition by the precursor alone, or a window's upper end, is therefore no sign that it's stable. In the other limit, if its carbon can also become graphite with no barrier, which may be too easy, the precursor alone first goes on depositing at 625 °C in rev-vdW-DF2. Only bare C atoms and chains become graphite, so any other fragments can jam the face, and delay that by over 100 K."}, {"member": "MoO2Br2", "note": "None up to 923 K in rev-vdW-DF2, r²SCAN+rVV10, optB88-vdW and RPBE. Near or below the simulated amounts of O*, DFT's layers rebuild the face or react, so their saturation is unsure, and a real face may go on reacting."}, {"member": "MoO2Cl2", "note": "None up to 923 K in rev-vdW-DF2, r²SCAN+rVV10, optB88-vdW and RPBE. Near or below the simulated amounts of O*, DFT's layers rebuild the face or react, so their saturation is unsure, and a real face may go on reacting."}, {"member": "MoO2F2", "note": "None up to 923 K in r²SCAN+rVV10, optB88-vdW and RPBE. With shared crowding, none. At 650 °C rev-vdW-DF2 favours solid MoO2 after MoO2F2, by 0.21 eV an atom; and C after CH3CH2OH, by 0.46 eV an atom. The model keeps such atoms on top, for another dose to remove, so a real film may be less pure, or that solid. Near or below the simulated amounts of O*, DFT's layers rebuild the face or react, so their saturation is unsure, and a real face may go on reacting.", "rev-vdW-DF2": 923.0}, {"member": "MoO2I2", "note": "None up to 923 K in rev-vdW-DF2, r²SCAN+rVV10, optB88-vdW and RPBE. In rev-vdW-DF2 MoO2I2's dose is over 10,000 times its vapour pressure at 50 to 75 °C, so it would probably just condense there. The model doesn't let it, so any growth there may be false. Near or below the simulated amounts of O*, DFT's layers rebuild the face or react, so their saturation is unsure, and a real face may go on reacting."}, {"member": "MoOCl3", "note": "None up to 923 K in r²SCAN+rVV10 and RPBE. With shared crowding, 523 K. The cycles already deposit from 748 K in optB88-vdW (solid C), and only the favouring of that solid keeps this from counting. How much of it would form wasn't calculated. MoCl3 or MoCl4 or MoOCl2 leaves as fast as its vapour pressure in the model allows at 50 to 150 and 350 to 375 °C in optB88-vdW. That rate is an upper bound, and the pressure can be several powers of ten off, so any etching, onset or end of growth there is unsure. Growth counts as self-limited at 525 to 650 °C in rev-vdW-DF2, though it's unlimited at a lower temperature. Only thresholds tell the two apart, so it may still rise in step with the dose. Up to 400 °C the film is etched as MoCl4 in only some functionals (375 to 400 °C in RPBE), so that may be their error. Up to 400 °C the film is etched as MoO2Cl2 in only some functionals (325 to 350 °C in RPBE), so that may be their error. Near or below the simulated amounts of O*, DFT's layers rebuild the face or react, so their saturation is unsure, and a real face may go on reacting.", "rev-vdW-DF2": 648.0, "optB88-vdW": 848.0}, {"member": "MoOCl4", "note": "None up to 923 K in rev-vdW-DF2, r²SCAN+rVV10, optB88-vdW and RPBE. Near or below the simulated amounts of O*, DFT's layers rebuild the face or react, so their saturation is unsure, and a real face may go on reacting."}, {"member": "MoOF4", "note": "None up to 923 K in rev-vdW-DF2, r²SCAN+rVV10, optB88-vdW and RPBE. Up to 400 °C the film is etched as MoF4 in only some functionals (400 °C in RPBE), so that may be their error. Near or below the simulated amounts of O*, DFT's layers rebuild the face or react, so their saturation is unsure, and a real face may go on reacting."}]}, {"quantity": "the lowest temperature at which the precursor by itself goes on depositing its metal, or a carbide, nitride, oxide or phosphide of it, in K", "methods_and_checks": ["Our own mean-field simulations of thermal ALD on one face of the film, every 25 °C from 50 to 650 °C, with rate constants from plane-wave DFT: rev-vdW-DF2's structures and vibrations, and each functional's single points. Doses are 10 Pa of the precursor for 2 s and 100 Pa of each co-reactant for 10 s. optB88-vdW is close kin to rev-vdW-DF2, and RPBE has no dispersion, which can give a molecule a false barrier to landing. The model has only the film's own surface and buries free carbon only where a quantity says so, so it can miss the decomposition that ends a real window. It assumes that by-products never return, so that an uphill cycle can run, that a dose of Si or B limits itself, and that just one layer of a compound film can react in a cycle, and mixes freely. It also assumes that H and a co-reactant's own species don't crowd the precursor's, though in DFT's layers they do. Many windows rest on that, so a note gives rev-vdW-DF2's value with shared crowding where it differs. Each cycle has its own list of steps, whose choice can change a carbon-bearing precursor's growth hundreds of times, and decide whether there is any. A full layer can jam, since a step's products need their whole size in it, which can give a false lack of growth. Growth can be very sensitive to those sizes: making one residue 7% smaller cut one cycle's a hundredfold, and giving fragments that differ only in H their own sizes, in place of one, moved some onsets by over 200 K, in several functionals alike. Growth counts as the film's where it's near its composition, the precursor doesn't go on depositing with its residues, and no one foreign solid stays favoured, with over one atom a nm² of its foreign elements on the face, through all the doses (in unlimited growth, the precursor's) of the last cycle, or of most of the last ones where they swing. One usually is after some dose, so a real film may be impure. Growth doesn't count as self-limited where a longer dose of the precursor, or of a co-reactant with Al or Zn, was found to raise the deposit steeply, to several layers. All four functionals put every checked deposition from a halide, a carbonyl or RuO4 too far uphill, by about half of its enthalpy's mean size, so a lack of growth, or etching, may be false even where they agree. This model missed our pass mark against published processes (70% of each outcome right, and temperatures within 50 K, better than guessing their median and 75% in order). So did an earlier version, whose cases guided its changes. It ran at its own doses, on flat faces, and is fitted to no case, but wasn't built blind to any. Growth counted, self-limited or not, at any temperature that the paper tried, unless one foreign solid stayed favoured. The figures are rev-vdW-DF2's. Its new cases are too few for a pass. Of 6 processes that grew the metal, it grew it in 3, but all of those are just old cases with one more dose. In 6 that grew an oxide or a nitride, it grew no metal, but nothing else either. For 7 precursors, its temperatures of decomposition were a mean 219 K from the published ones (42% of the absolute temperature; +162 K with its sign), or 120 K (23%; +40 K) if their carbon can become graphite, against 85 K for guessing their median. Many of the published ones are only upper bounds, and one is disputed. On the old cases, which are no test of the changes, it grew the metal in 19 of the 24 that did (RPBE in 4, and rev-vdW-DF2 in 2 if every adsorbate crowds every other), and wrongly in 3 of the 11 that didn't. It was off by 78 K (16%; +58 K) in 18 lowest reported temperatures of growth, against 47 K for guessing, and by 267 K (50%; +255 K) in 8 of decomposition, or 126 K (24%; +37 K) with graphite, against 86 K. Temperatures outside 50 to 650 °C count as those ends, and without graphite 9 of the 15 precursors didn't decompose below 650 °C. Most of the processes that grew the metal burn the ligands of Ru, Rh or Ir, and none confirms the model's growth from a chloride, or of a silicide or an aluminide. The model also missed our pass mark on published processes for Co, Cu, Ni, Pt, W and four nitrides, with no silicide or aluminide among them. They were listed beforehand, but the model was then changed after runs on closely related cycles, and a few weren't calculated. In rev-vdW-DF2 it grew the metal in 13 of 15 that did (7 if every adsorbate crowds every other, and 4 in RPBE), though two of those were only a Cu precursor's own decomposition. The count stayed at 13 until more of nitrogen's steps were added, which made it 14, but that came after these results had been seen, so the gain is no test. It grew the metal in just 2 of 12 more that had been set aside as poorer tests. It grew a conducting nitride in 2 of 10 that did, and only from 450 °C. Of 28 that gave an oxide, another nitride or nothing, it wrongly grew the conductor in 11 (4 with that crowding), and nothing in 14. With O₂ or O₃ as the only co-reactant, all 12 processes of Co, Cu, Ni and W really gave oxides, but it gave the metal in 7. It was off by a mean 122 K (23% of the absolute temperature; +89 K with its sign) in 11 lowest reported temperatures of growth, most of all on the nitrides, against 79 K for guessing their median. In 11 temperatures of decomposition, many only bounds and none on Cu or Ni, it was off by 264 K (51%; +264 K), or 135 K (26%; +84 K) with graphite, against 66 K. Those figures count as 650 °C the 2 that didn't grow below that, and the 7 that didn't decompose (1 with graphite)."], "members": [{"member": "Mo((CH3)3CN)2(N(CH3)2)2", "note": "No temperature can be given in rev-vdW-DF2, r²SCAN+rVV10, optB88-vdW and RPBE. The precursor's carbon has no sink in the model's main runs, so any that stays shuts the face, and limits the growth by assumption. A lack of deposition by the precursor alone, or a window's upper end, is therefore no sign that it's stable. In the other limit, if its carbon can also become graphite with no barrier, which may be too easy, the precursor alone first goes on depositing at 550 °C in rev-vdW-DF2. Only bare C atoms and chains become graphite, so any other fragments can jam the face, and delay that by over 100 K. Near or below the simulated amounts of C*, DFT's layers rebuild the face or react, so their saturation is unsure, and a real face may go on reacting."}, {"member": "Mo((CH3)3CN)2Cl2", "note": "No temperature can be given in rev-vdW-DF2, r²SCAN+rVV10, optB88-vdW and RPBE. The precursor's carbon has no sink in the model's main runs, so any that stays shuts the face, and limits the growth by assumption. A lack of deposition by the precursor alone, or a window's upper end, is therefore no sign that it's stable. In the other limit, if its carbon can also become graphite with no barrier, which may be too easy, the precursor alone first goes on depositing at 625 °C in rev-vdW-DF2. Only bare C atoms and chains become graphite, so any other fragments can jam the face, and delay that by over 100 K."}, {"member": "Mo(C6H6)(CO)3", "note": "The precursor's carbon has no sink in the model's main runs, so any that stays shuts the face, and limits the growth by assumption. A lack of deposition by the precursor alone, or a window's upper end, is therefore no sign that it's stable. In the other limit, if its carbon can also become graphite with no barrier, which may be too easy, the precursor alone first goes on depositing at 225 °C in rev-vdW-DF2. Only bare C atoms and chains become graphite, so any other fragments can jam the face, and delay that by over 100 K.", "rev-vdW-DF2": 648.0, "optB88-vdW": 523.0, "RPBE": 398.0}, {"member": "Mo(C6H6)2", "note": "Perhaps lower in RPBE. The precursor's carbon has no sink in the model's main runs, so any that stays shuts the face, and limits the growth by assumption. A lack of deposition by the precursor alone, or a window's upper end, is therefore no sign that it's stable. In the other limit, if its carbon can also become graphite with no barrier, which may be too easy, the precursor alone first goes on depositing at 150 °C in rev-vdW-DF2. Only bare C atoms and chains become graphite, so any other fragments can jam the face, and delay that by over 100 K."}, {"member": "Mo(CH2CHCH2)4", "note": "No temperature can be given in rev-vdW-DF2, r²SCAN+rVV10, optB88-vdW and RPBE. As the precursor lands, a ligand already lets go of much of its hold on the metal, so its binding includes that, and its first barriers aren't those of the whole molecule. Whether a search finds such a form is partly chance, and can make similar precursors' binding differ by over 2 eV. The precursor's carbon has no sink in the model's main runs, so any that stays shuts the face, and limits the growth by assumption. A lack of deposition by the precursor alone, or a window's upper end, is therefore no sign that it's stable. In the other limit, if its carbon can also become graphite with no barrier, which may be too easy, the precursor alone first goes on depositing at 225 °C in rev-vdW-DF2. Only bare C atoms and chains become graphite, so any other fragments can jam the face, and delay that by over 100 K."}, {"member": "Mo(CH2CHCH2)Cp(CO)2", "note": "No temperature can be given in rev-vdW-DF2, r²SCAN+rVV10, optB88-vdW and RPBE. As the precursor lands, a ligand already lets go of much of its hold on the metal, so its binding includes that, and its first barriers aren't those of the whole molecule. Whether a search finds such a form is partly chance, and can make similar precursors' binding differ by over 2 eV. The precursor's carbon has no sink in the model's main runs, so any that stays shuts the face, and limits the growth by assumption. A lack of deposition by the precursor alone, or a window's upper end, is therefore no sign that it's stable. In the other limit, if its carbon can also become graphite with no barrier, which may be too easy, the precursor alone first goes on depositing at 525 °C in rev-vdW-DF2. Only bare C atoms and chains become graphite, so any other fragments can jam the face, and delay that by over 100 K."}, {"member": "Mo(CH2CHCHCH2)3", "note": "No temperature can be given in rev-vdW-DF2, r²SCAN+rVV10, optB88-vdW and RPBE. As the precursor lands, a ligand already lets go of much of its hold on the metal, so its binding includes that, and its first barriers aren't those of the whole molecule. Whether a search finds such a form is partly chance, and can make similar precursors' binding differ by over 2 eV. The precursor's carbon has no sink in the model's main runs, so any that stays shuts the face, and limits the growth by assumption. A lack of deposition by the precursor alone, or a window's upper end, is therefore no sign that it's stable. In the other limit, if its carbon can also become graphite with no barrier, which may be too easy, the precursor alone first goes on depositing at 125 °C in rev-vdW-DF2. Only bare C atoms and chains become graphite, so any other fragments can jam the face, and delay that by over 100 K."}, {"member": "Mo(CO)6", "note": "Perhaps lower in RPBE. The precursor's carbon has no sink in the model's main runs, so any that stays shuts the face, and limits the growth by assumption. A lack of deposition by the precursor alone, or a window's upper end, is therefore no sign that it's stable. In the other limit, if its carbon can also become graphite with no barrier, which may be too easy, the precursor alone first goes on depositing at 125 °C in rev-vdW-DF2. Only bare C atoms and chains become graphite, so any other fragments can jam the face, and delay that by over 100 K. Near or below the simulated amounts of O*, DFT's layers rebuild the face or react, so their saturation is unsure, and a real face may go on reacting.", "rev-vdW-DF2": 398.0, "r²SCAN+rVV10": 423.0, "optB88-vdW": 398.0}, {"member": "Mo(N(CH3)2)4", "note": "No temperature can be given in rev-vdW-DF2, r²SCAN+rVV10, optB88-vdW and RPBE. The precursor's carbon has no sink in the model's main runs, so any that stays shuts the face, and limits the growth by assumption. A lack of deposition by the precursor alone, or a window's upper end, is therefore no sign that it's stable. In the other limit, if its carbon can also become graphite with no barrier, which may be too easy, the precursor alone first goes on depositing at 525 °C in rev-vdW-DF2. Only bare C atoms and chains become graphite, so any other fragments can jam the face, and delay that by over 100 K."}, {"member": "Mo(PF3)6", "note": "None up to 923 K in rev-vdW-DF2, r²SCAN+rVV10, optB88-vdW and RPBE."}, {"member": "Mo(PhEt)2", "note": "No temperature can be given in r²SCAN+rVV10 and RPBE. With shared crowding, 873 K. The precursor's carbon has no sink in the model's main runs, so any that stays shuts the face, and limits the growth by assumption. A lack of deposition by the precursor alone, or a window's upper end, is therefore no sign that it's stable. In the other limit, if its carbon can also become graphite with no barrier, which may be too easy, the precursor alone first goes on depositing at 200 °C in rev-vdW-DF2. Only bare C atoms and chains become graphite, so any other fragments can jam the face, and delay that by over 100 K.", "rev-vdW-DF2": 923.0, "optB88-vdW": 898.0}, {"member": "Mo(PhMe)2", "note": "No temperature can be given in rev-vdW-DF2, r²SCAN+rVV10, optB88-vdW and RPBE. The precursor's carbon has no sink in the model's main runs, so any that stays shuts the face, and limits the growth by assumption. A lack of deposition by the precursor alone, or a window's upper end, is therefore no sign that it's stable. In the other limit, if its carbon can also become graphite with no barrier, which may be too easy, the precursor alone first goes on depositing at 100 °C in rev-vdW-DF2. Only bare C atoms and chains become graphite, so any other fragments can jam the face, and delay that by over 100 K."}, {"member": "Mo(acac)3", "note": "No temperature can be given in rev-vdW-DF2, r²SCAN+rVV10, optB88-vdW and RPBE. As the precursor lands, a ligand already lets go of much of its hold on the metal, so its binding includes that, and its first barriers aren't those of the whole molecule. Whether a search finds such a form is partly chance, and can make similar precursors' binding differ by over 2 eV. The precursor's carbon has no sink in the model's main runs, so any that stays shuts the face, and limits the growth by assumption. A lack of deposition by the precursor alone, or a window's upper end, is therefore no sign that it's stable. In the other limit, if its carbon can also become graphite with no barrier, which may be too easy, the precursor alone first goes on depositing at 625 °C in rev-vdW-DF2. Only bare C atoms and chains become graphite, so any other fragments can jam the face, and delay that by over 100 K."}, {"member": "MoBr4", "note": "None up to 923 K in RPBE.", "rev-vdW-DF2": 723.0, "r²SCAN+rVV10": 823.0, "optB88-vdW": 748.0}, {"member": "MoCl4", "note": "None up to 923 K in rev-vdW-DF2, r²SCAN+rVV10, optB88-vdW and RPBE."}, {"member": "MoCl5", "note": "None up to 923 K in rev-vdW-DF2, r²SCAN+rVV10, optB88-vdW and RPBE. MoCl4 leaves as fast as its vapour pressure in the model allows at 50 °C in optB88-vdW. That rate is an upper bound, and the pressure can be several powers of ten off, so any etching, onset or end of growth there is unsure."}, {"member": "MoCp(CO)2(NO)", "note": "No temperature can be given in rev-vdW-DF2, r²SCAN+rVV10, optB88-vdW and RPBE. The precursor's carbon has no sink in the model's main runs, so any that stays shuts the face, and limits the growth by assumption. A lack of deposition by the precursor alone, or a window's upper end, is therefore no sign that it's stable. In the other limit, if its carbon can also become graphite with no barrier, which may be too easy, the precursor alone first goes on depositing at 575 °C in rev-vdW-DF2. Only bare C atoms and chains become graphite, so any other fragments can jam the face, and delay that by over 100 K."}, {"member": "MoCp2Cl2", "note": "No temperature can be given in rev-vdW-DF2, r²SCAN+rVV10, optB88-vdW and RPBE. As the precursor lands, a ligand already lets go of much of its hold on the metal, so its binding includes that, and its first barriers aren't those of the whole molecule. Whether a search finds such a form is partly chance, and can make similar precursors' binding differ by over 2 eV. The precursor's carbon has no sink in the model's main runs, so any that stays shuts the face, and limits the growth by assumption. A lack of deposition by the precursor alone, or a window's upper end, is therefore no sign that it's stable. In the other limit, if its carbon can also become graphite with no barrier, which may be too easy, the precursor alone first goes on depositing at 400 °C in rev-vdW-DF2. Only bare C atoms and chains become graphite, so any other fragments can jam the face, and delay that by over 100 K."}, {"member": "MoF5", "note": "None up to 923 K in rev-vdW-DF2 and RPBE. MoF4 leaves as fast as its vapour pressure in the model allows at 100 °C in rev-vdW-DF2; 175 to 225 °C in r²SCAN+rVV10; 150 to 175 °C in optB88-vdW. That rate is an upper bound, and the pressure can be several powers of ten off, so any etching, onset or end of growth there is unsure.", "r²SCAN+rVV10": 448.0, "optB88-vdW": 423.0}, {"member": "MoF6", "note": "None up to 923 K in rev-vdW-DF2, r²SCAN+rVV10, optB88-vdW and RPBE."}, {"member": "MoH2(EtCp)2", "note": "No temperature can be given in rev-vdW-DF2, r²SCAN+rVV10 and optB88-vdW. As the precursor lands, a ligand already lets go of much of its hold on the metal, so its binding includes that, and its first barriers aren't those of the whole molecule. Whether a search finds such a form is partly chance, and can make similar precursors' binding differ by over 2 eV. The precursor's carbon has no sink in the model's main runs, so any that stays shuts the face, and limits the growth by assumption. A lack of deposition by the precursor alone, or a window's upper end, is therefore no sign that it's stable. In the other limit, if its carbon can also become graphite with no barrier, which may be too easy, the precursor alone first goes on depositing at 200 °C in rev-vdW-DF2. Only bare C atoms and chains become graphite, so any other fragments can jam the face, and delay that by over 100 K.", "RPBE": 398.0}, {"member": "MoH2Cp2", "note": "No temperature can be given in rev-vdW-DF2, r²SCAN+rVV10, optB88-vdW and RPBE. As the precursor lands, a ligand already lets go of much of its hold on the metal, so its binding includes that, and its first barriers aren't those of the whole molecule. Whether a search finds such a form is partly chance, and can make similar precursors' binding differ by over 2 eV. The precursor's carbon has no sink in the model's main runs, so any that stays shuts the face, and limits the growth by assumption. A lack of deposition by the precursor alone, or a window's upper end, is therefore no sign that it's stable. In the other limit, if its carbon can also become graphite with no barrier, which may be too easy, the precursor alone first goes on depositing at 75 °C in rev-vdW-DF2. Only bare C atoms and chains become graphite, so any other fragments can jam the face, and delay that by over 100 K."}, {"member": "MoHCp(CO)3", "note": "No temperature can be given in rev-vdW-DF2, r²SCAN+rVV10 and optB88-vdW. The precursor's carbon has no sink in the model's main runs, so any that stays shuts the face, and limits the growth by assumption. A lack of deposition by the precursor alone, or a window's upper end, is therefore no sign that it's stable. In the other limit, if its carbon can also become graphite with no barrier, which may be too easy, the precursor alone first goes on depositing at 250 °C in rev-vdW-DF2. Only bare C atoms and chains become graphite, so any other fragments can jam the face, and delay that by over 100 K.", "RPBE": 523.0}, {"member": "MoI4", "note": "MoI3 leaves as fast as its vapour pressure in the model allows at 400 to 425 °C in rev-vdW-DF2; 425 to 525 °C in r²SCAN+rVV10; 425 to 450 °C in optB88-vdW. That rate is an upper bound, and the pressure can be several powers of ten off, so any etching, onset or end of growth there is unsure. In rev-vdW-DF2 MoI4's dose is over 10,000 times its vapour pressure at 50 to 75 °C, so it would probably just condense there. The model doesn't let it, so any growth there may be false.", "rev-vdW-DF2": 523.0, "optB88-vdW": 548.0, "RPBE": 448.0}, {"member": "MoO2(acac)2", "note": "No temperature can be given in rev-vdW-DF2, r²SCAN+rVV10, optB88-vdW and RPBE. The precursor's carbon has no sink in the model's main runs, so any that stays shuts the face, and limits the growth by assumption. A lack of deposition by the precursor alone, or a window's upper end, is therefore no sign that it's stable. In the other limit, if its carbon can also become graphite with no barrier, which may be too easy, the precursor alone first goes on depositing at 625 °C in rev-vdW-DF2. Only bare C atoms and chains become graphite, so any other fragments can jam the face, and delay that by over 100 K."}, {"member": "MoO2Br2", "note": "None up to 923 K in rev-vdW-DF2, r²SCAN+rVV10, optB88-vdW and RPBE. Near or below the simulated amounts of O*, DFT's layers rebuild the face or react, so their saturation is unsure, and a real face may go on reacting."}, {"member": "MoO2Cl2", "note": "None up to 923 K in rev-vdW-DF2, r²SCAN+rVV10, optB88-vdW and RPBE. Near or below the simulated amounts of O*, DFT's layers rebuild the face or react, so their saturation is unsure, and a real face may go on reacting."}, {"member": "MoO2F2", "note": "None up to 923 K in rev-vdW-DF2, r²SCAN+rVV10, optB88-vdW and RPBE. Near or below the simulated amounts of O*, DFT's layers rebuild the face or react, so their saturation is unsure, and a real face may go on reacting."}, {"member": "MoO2I2", "note": "None up to 923 K in rev-vdW-DF2, r²SCAN+rVV10, optB88-vdW and RPBE. In rev-vdW-DF2 MoO2I2's dose is over 10,000 times its vapour pressure at 50 to 75 °C, so it would probably just condense there. The model doesn't let it, so any growth there may be false. Near or below the simulated amounts of O*, DFT's layers rebuild the face or react, so their saturation is unsure, and a real face may go on reacting."}, {"member": "MoOCl3", "note": "None up to 923 K in r²SCAN+rVV10, optB88-vdW and RPBE. MoCl3 or MoCl4 or MoOCl2 leaves as fast as its vapour pressure in the model allows at 50 to 150 and 350 to 375 °C in optB88-vdW. That rate is an upper bound, and the pressure can be several powers of ten off, so any etching, onset or end of growth there is unsure. Near or below the simulated amounts of O*, DFT's layers rebuild the face or react, so their saturation is unsure, and a real face may go on reacting.", "rev-vdW-DF2": 648.0}, {"member": "MoOCl4", "note": "None up to 923 K in rev-vdW-DF2, r²SCAN+rVV10, optB88-vdW and RPBE. Near or below the simulated amounts of O*, DFT's layers rebuild the face or react, so their saturation is unsure, and a real face may go on reacting."}, {"member": "MoOF4", "note": "None up to 923 K in rev-vdW-DF2, r²SCAN+rVV10, optB88-vdW and RPBE. Near or below the simulated amounts of O*, DFT's layers rebuild the face or react, so their saturation is unsure, and a real face may go on reacting."}]}, {"quantity": "the lowest temperature at which one dose of the precursor by itself leaves a C atom a nm² in broken ligands, in K", "methods_and_checks": ["Our own mean-field simulations of thermal ALD on one face of the film, every 25 °C from 50 to 650 °C, with rate constants from plane-wave DFT: rev-vdW-DF2's structures and vibrations, and each functional's single points. Doses are 10 Pa of the precursor for 2 s and 100 Pa of each co-reactant for 10 s. optB88-vdW is close kin to rev-vdW-DF2, and RPBE has no dispersion, which can give a molecule a false barrier to landing. The model has only the film's own surface and buries free carbon only where a quantity says so, so it can miss the decomposition that ends a real window. It assumes that by-products never return, so that an uphill cycle can run, that a dose of Si or B limits itself, and that just one layer of a compound film can react in a cycle, and mixes freely. It also assumes that H and a co-reactant's own species don't crowd the precursor's, though in DFT's layers they do. Many windows rest on that, so a note gives rev-vdW-DF2's value with shared crowding where it differs. Each cycle has its own list of steps, whose choice can change a carbon-bearing precursor's growth hundreds of times, and decide whether there is any. A full layer can jam, since a step's products need their whole size in it, which can give a false lack of growth. Growth can be very sensitive to those sizes: making one residue 7% smaller cut one cycle's a hundredfold, and giving fragments that differ only in H their own sizes, in place of one, moved some onsets by over 200 K, in several functionals alike. Growth counts as the film's where it's near its composition, the precursor doesn't go on depositing with its residues, and no one foreign solid stays favoured, with over one atom a nm² of its foreign elements on the face, through all the doses (in unlimited growth, the precursor's) of the last cycle, or of most of the last ones where they swing. One usually is after some dose, so a real film may be impure. Growth doesn't count as self-limited where a longer dose of the precursor, or of a co-reactant with Al or Zn, was found to raise the deposit steeply, to several layers. All four functionals put every checked deposition from a halide, a carbonyl or RuO4 too far uphill, by about half of its enthalpy's mean size, so a lack of growth, or etching, may be false even where they agree. This model missed our pass mark against published processes (70% of each outcome right, and temperatures within 50 K, better than guessing their median and 75% in order). So did an earlier version, whose cases guided its changes. It ran at its own doses, on flat faces, and is fitted to no case, but wasn't built blind to any. Growth counted, self-limited or not, at any temperature that the paper tried, unless one foreign solid stayed favoured. The figures are rev-vdW-DF2's. Its new cases are too few for a pass. Of 6 processes that grew the metal, it grew it in 3, but all of those are just old cases with one more dose. In 6 that grew an oxide or a nitride, it grew no metal, but nothing else either. For 7 precursors, its temperatures of decomposition were a mean 219 K from the published ones (42% of the absolute temperature; +162 K with its sign), or 120 K (23%; +40 K) if their carbon can become graphite, against 85 K for guessing their median. Many of the published ones are only upper bounds, and one is disputed. On the old cases, which are no test of the changes, it grew the metal in 19 of the 24 that did (RPBE in 4, and rev-vdW-DF2 in 2 if every adsorbate crowds every other), and wrongly in 3 of the 11 that didn't. It was off by 78 K (16%; +58 K) in 18 lowest reported temperatures of growth, against 47 K for guessing, and by 267 K (50%; +255 K) in 8 of decomposition, or 126 K (24%; +37 K) with graphite, against 86 K. Temperatures outside 50 to 650 °C count as those ends, and without graphite 9 of the 15 precursors didn't decompose below 650 °C. Most of the processes that grew the metal burn the ligands of Ru, Rh or Ir, and none confirms the model's growth from a chloride, or of a silicide or an aluminide. The model also missed our pass mark on published processes for Co, Cu, Ni, Pt, W and four nitrides, with no silicide or aluminide among them. They were listed beforehand, but the model was then changed after runs on closely related cycles, and a few weren't calculated. In rev-vdW-DF2 it grew the metal in 13 of 15 that did (7 if every adsorbate crowds every other, and 4 in RPBE), though two of those were only a Cu precursor's own decomposition. The count stayed at 13 until more of nitrogen's steps were added, which made it 14, but that came after these results had been seen, so the gain is no test. It grew the metal in just 2 of 12 more that had been set aside as poorer tests. It grew a conducting nitride in 2 of 10 that did, and only from 450 °C. Of 28 that gave an oxide, another nitride or nothing, it wrongly grew the conductor in 11 (4 with that crowding), and nothing in 14. With O₂ or O₃ as the only co-reactant, all 12 processes of Co, Cu, Ni and W really gave oxides, but it gave the metal in 7. It was off by a mean 122 K (23% of the absolute temperature; +89 K with its sign) in 11 lowest reported temperatures of growth, most of all on the nitrides, against 79 K for guessing their median. In 11 temperatures of decomposition, many only bounds and none on Cu or Ni, it was off by 264 K (51%; +264 K), or 135 K (26%; +84 K) with graphite, against 66 K. Those figures count as 650 °C the 2 that didn't grow below that, and the 7 that didn't decompose (1 with graphite)."], "members": [{"member": "Mo((CH3)3CN)2(N(CH3)2)2", "note": "None up to 923 K in RPBE. Perhaps lower in rev-vdW-DF2, r²SCAN+rVV10 and optB88-vdW. The precursor's carbon has no sink in the model's main runs, so any that stays shuts the face, and limits the growth by assumption. A lack of deposition by the precursor alone, or a window's upper end, is therefore no sign that it's stable. In the other limit, if its carbon can also become graphite with no barrier, which may be too easy, the precursor alone first goes on depositing at 550 °C in rev-vdW-DF2. Only bare C atoms and chains become graphite, so any other fragments can jam the face, and delay that by over 100 K. Near or below the simulated amounts of C*, DFT's layers rebuild the face or react, so their saturation is unsure, and a real face may go on reacting."}, {"member": "Mo((CH3)3CN)2Cl2", "note": "Perhaps lower in rev-vdW-DF2, r²SCAN+rVV10, optB88-vdW and RPBE. The precursor's carbon has no sink in the model's main runs, so any that stays shuts the face, and limits the growth by assumption. A lack of deposition by the precursor alone, or a window's upper end, is therefore no sign that it's stable. In the other limit, if its carbon can also become graphite with no barrier, which may be too easy, the precursor alone first goes on depositing at 625 °C in rev-vdW-DF2. Only bare C atoms and chains become graphite, so any other fragments can jam the face, and delay that by over 100 K."}, {"member": "Mo(C6H6)(CO)3", "note": "The precursor's carbon has no sink in the model's main runs, so any that stays shuts the face, and limits the growth by assumption. A lack of deposition by the precursor alone, or a window's upper end, is therefore no sign that it's stable. In the other limit, if its carbon can also become graphite with no barrier, which may be too easy, the precursor alone first goes on depositing at 225 °C in rev-vdW-DF2. Only bare C atoms and chains become graphite, so any other fragments can jam the face, and delay that by over 100 K.", "rev-vdW-DF2": 473.0, "r²SCAN+rVV10": 498.0, "optB88-vdW": 473.0, "RPBE": 373.0}, {"member": "Mo(C6H6)2", "note": "Perhaps lower in rev-vdW-DF2, r²SCAN+rVV10, optB88-vdW and RPBE. The precursor's carbon has no sink in the model's main runs, so any that stays shuts the face, and limits the growth by assumption. A lack of deposition by the precursor alone, or a window's upper end, is therefore no sign that it's stable. In the other limit, if its carbon can also become graphite with no barrier, which may be too easy, the precursor alone first goes on depositing at 150 °C in rev-vdW-DF2. Only bare C atoms and chains become graphite, so any other fragments can jam the face, and delay that by over 100 K."}, {"member": "Mo(CH2CHCH2)4", "note": "Perhaps lower in rev-vdW-DF2, r²SCAN+rVV10, optB88-vdW and RPBE. As the precursor lands, a ligand already lets go of much of its hold on the metal, so its binding includes that, and its first barriers aren't those of the whole molecule. Whether a search finds such a form is partly chance, and can make similar precursors' binding differ by over 2 eV. The precursor's carbon has no sink in the model's main runs, so any that stays shuts the face, and limits the growth by assumption. A lack of deposition by the precursor alone, or a window's upper end, is therefore no sign that it's stable. In the other limit, if its carbon can also become graphite with no barrier, which may be too easy, the precursor alone first goes on depositing at 225 °C in rev-vdW-DF2. Only bare C atoms and chains become graphite, so any other fragments can jam the face, and delay that by over 100 K."}, {"member": "Mo(CH2CHCH2)Cp(CO)2", "note": "Perhaps lower in rev-vdW-DF2, r²SCAN+rVV10, optB88-vdW and RPBE. As the precursor lands, a ligand already lets go of much of its hold on the metal, so its binding includes that, and its first barriers aren't those of the whole molecule. Whether a search finds such a form is partly chance, and can make similar precursors' binding differ by over 2 eV. The precursor's carbon has no sink in the model's main runs, so any that stays shuts the face, and limits the growth by assumption. A lack of deposition by the precursor alone, or a window's upper end, is therefore no sign that it's stable. In the other limit, if its carbon can also become graphite with no barrier, which may be too easy, the precursor alone first goes on depositing at 525 °C in rev-vdW-DF2. Only bare C atoms and chains become graphite, so any other fragments can jam the face, and delay that by over 100 K."}, {"member": "Mo(CH2CHCHCH2)3", "note": "Perhaps lower in rev-vdW-DF2, r²SCAN+rVV10, optB88-vdW and RPBE. As the precursor lands, a ligand already lets go of much of its hold on the metal, so its binding includes that, and its first barriers aren't those of the whole molecule. Whether a search finds such a form is partly chance, and can make similar precursors' binding differ by over 2 eV. The precursor's carbon has no sink in the model's main runs, so any that stays shuts the face, and limits the growth by assumption. A lack of deposition by the precursor alone, or a window's upper end, is therefore no sign that it's stable. In the other limit, if its carbon can also become graphite with no barrier, which may be too easy, the precursor alone first goes on depositing at 125 °C in rev-vdW-DF2. Only bare C atoms and chains become graphite, so any other fragments can jam the face, and delay that by over 100 K."}, {"member": "Mo(CO)6", "note": "The precursor's carbon has no sink in the model's main runs, so any that stays shuts the face, and limits the growth by assumption. A lack of deposition by the precursor alone, or a window's upper end, is therefore no sign that it's stable. In the other limit, if its carbon can also become graphite with no barrier, which may be too easy, the precursor alone first goes on depositing at 125 °C in rev-vdW-DF2. Only bare C atoms and chains become graphite, so any other fragments can jam the face, and delay that by over 100 K. Near or below the simulated amounts of O*, DFT's layers rebuild the face or react, so their saturation is unsure, and a real face may go on reacting.", "rev-vdW-DF2": 473.0, "r²SCAN+rVV10": 523.0, "optB88-vdW": 448.0, "RPBE": 398.0}, {"member": "Mo(N(CH3)2)4", "note": "Perhaps lower in rev-vdW-DF2, r²SCAN+rVV10, optB88-vdW and RPBE. The precursor's carbon has no sink in the model's main runs, so any that stays shuts the face, and limits the growth by assumption. A lack of deposition by the precursor alone, or a window's upper end, is therefore no sign that it's stable. In the other limit, if its carbon can also become graphite with no barrier, which may be too easy, the precursor alone first goes on depositing at 525 °C in rev-vdW-DF2. Only bare C atoms and chains become graphite, so any other fragments can jam the face, and delay that by over 100 K."}, {"member": "Mo(PhEt)2", "note": "None up to 923 K in RPBE. Perhaps lower in rev-vdW-DF2, r²SCAN+rVV10 and optB88-vdW. The precursor's carbon has no sink in the model's main runs, so any that stays shuts the face, and limits the growth by assumption. A lack of deposition by the precursor alone, or a window's upper end, is therefore no sign that it's stable. In the other limit, if its carbon can also become graphite with no barrier, which may be too easy, the precursor alone first goes on depositing at 200 °C in rev-vdW-DF2. Only bare C atoms and chains become graphite, so any other fragments can jam the face, and delay that by over 100 K."}, {"member": "Mo(PhMe)2", "note": "None up to 923 K in RPBE. Perhaps lower in rev-vdW-DF2, r²SCAN+rVV10 and optB88-vdW. The precursor's carbon has no sink in the model's main runs, so any that stays shuts the face, and limits the growth by assumption. A lack of deposition by the precursor alone, or a window's upper end, is therefore no sign that it's stable. In the other limit, if its carbon can also become graphite with no barrier, which may be too easy, the precursor alone first goes on depositing at 100 °C in rev-vdW-DF2. Only bare C atoms and chains become graphite, so any other fragments can jam the face, and delay that by over 100 K."}, {"member": "Mo(acac)3", "note": "Perhaps lower in RPBE. With shared crowding, 373 K. As the precursor lands, a ligand already lets go of much of its hold on the metal, so its binding includes that, and its first barriers aren't those of the whole molecule. Whether a search finds such a form is partly chance, and can make similar precursors' binding differ by over 2 eV. The precursor's carbon has no sink in the model's main runs, so any that stays shuts the face, and limits the growth by assumption. A lack of deposition by the precursor alone, or a window's upper end, is therefore no sign that it's stable. In the other limit, if its carbon can also become graphite with no barrier, which may be too easy, the precursor alone first goes on depositing at 625 °C in rev-vdW-DF2. Only bare C atoms and chains become graphite, so any other fragments can jam the face, and delay that by over 100 K.", "rev-vdW-DF2": 348.0, "r²SCAN+rVV10": 423.0, "optB88-vdW": 348.0}, {"member": "MoCp(CO)2(NO)", "note": "With shared crowding, 698 K. The precursor's carbon has no sink in the model's main runs, so any that stays shuts the face, and limits the growth by assumption. A lack of deposition by the precursor alone, or a window's upper end, is therefore no sign that it's stable. In the other limit, if its carbon can also become graphite with no barrier, which may be too easy, the precursor alone first goes on depositing at 575 °C in rev-vdW-DF2. Only bare C atoms and chains become graphite, so any other fragments can jam the face, and delay that by over 100 K.", "rev-vdW-DF2": 673.0, "r²SCAN+rVV10": 723.0, "optB88-vdW": 698.0, "RPBE": 648.0}, {"member": "MoCp2Cl2", "note": "Perhaps lower in rev-vdW-DF2, r²SCAN+rVV10, optB88-vdW and RPBE. As the precursor lands, a ligand already lets go of much of its hold on the metal, so its binding includes that, and its first barriers aren't those of the whole molecule. Whether a search finds such a form is partly chance, and can make similar precursors' binding differ by over 2 eV. The precursor's carbon has no sink in the model's main runs, so any that stays shuts the face, and limits the growth by assumption. A lack of deposition by the precursor alone, or a window's upper end, is therefore no sign that it's stable. In the other limit, if its carbon can also become graphite with no barrier, which may be too easy, the precursor alone first goes on depositing at 400 °C in rev-vdW-DF2. Only bare C atoms and chains become graphite, so any other fragments can jam the face, and delay that by over 100 K."}, {"member": "MoH2(EtCp)2", "note": "Perhaps lower in rev-vdW-DF2, r²SCAN+rVV10, optB88-vdW and RPBE. As the precursor lands, a ligand already lets go of much of its hold on the metal, so its binding includes that, and its first barriers aren't those of the whole molecule. Whether a search finds such a form is partly chance, and can make similar precursors' binding differ by over 2 eV. The precursor's carbon has no sink in the model's main runs, so any that stays shuts the face, and limits the growth by assumption. A lack of deposition by the precursor alone, or a window's upper end, is therefore no sign that it's stable. In the other limit, if its carbon can also become graphite with no barrier, which may be too easy, the precursor alone first goes on depositing at 200 °C in rev-vdW-DF2. Only bare C atoms and chains become graphite, so any other fragments can jam the face, and delay that by over 100 K."}, {"member": "MoH2Cp2", "note": "Perhaps lower in rev-vdW-DF2, r²SCAN+rVV10, optB88-vdW and RPBE. As the precursor lands, a ligand already lets go of much of its hold on the metal, so its binding includes that, and its first barriers aren't those of the whole molecule. Whether a search finds such a form is partly chance, and can make similar precursors' binding differ by over 2 eV. The precursor's carbon has no sink in the model's main runs, so any that stays shuts the face, and limits the growth by assumption. A lack of deposition by the precursor alone, or a window's upper end, is therefore no sign that it's stable. In the other limit, if its carbon can also become graphite with no barrier, which may be too easy, the precursor alone first goes on depositing at 75 °C in rev-vdW-DF2. Only bare C atoms and chains become graphite, so any other fragments can jam the face, and delay that by over 100 K."}, {"member": "MoHCp(CO)3", "note": "With shared crowding, 473 K. The precursor's carbon has no sink in the model's main runs, so any that stays shuts the face, and limits the growth by assumption. A lack of deposition by the precursor alone, or a window's upper end, is therefore no sign that it's stable. In the other limit, if its carbon can also become graphite with no barrier, which may be too easy, the precursor alone first goes on depositing at 250 °C in rev-vdW-DF2. Only bare C atoms and chains become graphite, so any other fragments can jam the face, and delay that by over 100 K.", "rev-vdW-DF2": 523.0, "r²SCAN+rVV10": 548.0, "optB88-vdW": 498.0, "RPBE": 448.0}, {"member": "MoO2(acac)2", "note": "Perhaps lower in rev-vdW-DF2, r²SCAN+rVV10, optB88-vdW and RPBE. The precursor's carbon has no sink in the model's main runs, so any that stays shuts the face, and limits the growth by assumption. A lack of deposition by the precursor alone, or a window's upper end, is therefore no sign that it's stable. In the other limit, if its carbon can also become graphite with no barrier, which may be too easy, the precursor alone first goes on depositing at 625 °C in rev-vdW-DF2. Only bare C atoms and chains become graphite, so any other fragments can jam the face, and delay that by over 100 K."}]}, {"quantity": "the lowest temperature at which the precursor by itself goes on depositing if its carbon can also become graphite with no barrier, in K", "methods_and_checks": ["Our own mean-field simulations of thermal ALD on one face of the film, every 25 °C from 50 to 650 °C, with rate constants from plane-wave DFT: rev-vdW-DF2's structures and vibrations, and each functional's single points. Doses are 10 Pa of the precursor for 2 s and 100 Pa of each co-reactant for 10 s. optB88-vdW is close kin to rev-vdW-DF2, and RPBE has no dispersion, which can give a molecule a false barrier to landing. The model has only the film's own surface and buries free carbon only where a quantity says so, so it can miss the decomposition that ends a real window. It assumes that by-products never return, so that an uphill cycle can run, that a dose of Si or B limits itself, and that just one layer of a compound film can react in a cycle, and mixes freely. It also assumes that H and a co-reactant's own species don't crowd the precursor's, though in DFT's layers they do. Many windows rest on that, so a note gives rev-vdW-DF2's value with shared crowding where it differs. Each cycle has its own list of steps, whose choice can change a carbon-bearing precursor's growth hundreds of times, and decide whether there is any. A full layer can jam, since a step's products need their whole size in it, which can give a false lack of growth. Growth can be very sensitive to those sizes: making one residue 7% smaller cut one cycle's a hundredfold, and giving fragments that differ only in H their own sizes, in place of one, moved some onsets by over 200 K, in several functionals alike. Growth counts as the film's where it's near its composition, the precursor doesn't go on depositing with its residues, and no one foreign solid stays favoured, with over one atom a nm² of its foreign elements on the face, through all the doses (in unlimited growth, the precursor's) of the last cycle, or of most of the last ones where they swing. One usually is after some dose, so a real film may be impure. Growth doesn't count as self-limited where a longer dose of the precursor, or of a co-reactant with Al or Zn, was found to raise the deposit steeply, to several layers. All four functionals put every checked deposition from a halide, a carbonyl or RuO4 too far uphill, by about half of its enthalpy's mean size, so a lack of growth, or etching, may be false even where they agree. This model missed our pass mark against published processes (70% of each outcome right, and temperatures within 50 K, better than guessing their median and 75% in order). So did an earlier version, whose cases guided its changes. It ran at its own doses, on flat faces, and is fitted to no case, but wasn't built blind to any. Growth counted, self-limited or not, at any temperature that the paper tried, unless one foreign solid stayed favoured. The figures are rev-vdW-DF2's. Its new cases are too few for a pass. Of 6 processes that grew the metal, it grew it in 3, but all of those are just old cases with one more dose. In 6 that grew an oxide or a nitride, it grew no metal, but nothing else either. For 7 precursors, its temperatures of decomposition were a mean 219 K from the published ones (42% of the absolute temperature; +162 K with its sign), or 120 K (23%; +40 K) if their carbon can become graphite, against 85 K for guessing their median. Many of the published ones are only upper bounds, and one is disputed. On the old cases, which are no test of the changes, it grew the metal in 19 of the 24 that did (RPBE in 4, and rev-vdW-DF2 in 2 if every adsorbate crowds every other), and wrongly in 3 of the 11 that didn't. It was off by 78 K (16%; +58 K) in 18 lowest reported temperatures of growth, against 47 K for guessing, and by 267 K (50%; +255 K) in 8 of decomposition, or 126 K (24%; +37 K) with graphite, against 86 K. Temperatures outside 50 to 650 °C count as those ends, and without graphite 9 of the 15 precursors didn't decompose below 650 °C. Most of the processes that grew the metal burn the ligands of Ru, Rh or Ir, and none confirms the model's growth from a chloride, or of a silicide or an aluminide. The model also missed our pass mark on published processes for Co, Cu, Ni, Pt, W and four nitrides, with no silicide or aluminide among them. They were listed beforehand, but the model was then changed after runs on closely related cycles, and a few weren't calculated. In rev-vdW-DF2 it grew the metal in 13 of 15 that did (7 if every adsorbate crowds every other, and 4 in RPBE), though two of those were only a Cu precursor's own decomposition. The count stayed at 13 until more of nitrogen's steps were added, which made it 14, but that came after these results had been seen, so the gain is no test. It grew the metal in just 2 of 12 more that had been set aside as poorer tests. It grew a conducting nitride in 2 of 10 that did, and only from 450 °C. Of 28 that gave an oxide, another nitride or nothing, it wrongly grew the conductor in 11 (4 with that crowding), and nothing in 14. With O₂ or O₃ as the only co-reactant, all 12 processes of Co, Cu, Ni and W really gave oxides, but it gave the metal in 7. It was off by a mean 122 K (23% of the absolute temperature; +89 K with its sign) in 11 lowest reported temperatures of growth, most of all on the nitrides, against 79 K for guessing their median. In 11 temperatures of decomposition, many only bounds and none on Cu or Ni, it was off by 264 K (51%; +264 K), or 135 K (26%; +84 K) with graphite, against 66 K. Those figures count as 650 °C the 2 that didn't grow below that, and the 7 that didn't decompose (1 with graphite)."], "members": [{"member": "Mo((CH3)3CN)2(N(CH3)2)2", "note": "No temperature can be given in RPBE. The precursor's carbon has no sink in the model's main runs, so any that stays shuts the face, and limits the growth by assumption. A lack of deposition by the precursor alone, or a window's upper end, is therefore no sign that it's stable. In the other limit, if its carbon can also become graphite with no barrier, which may be too easy, the precursor alone first goes on depositing at 550 °C in rev-vdW-DF2. Only bare C atoms and chains become graphite, so any other fragments can jam the face, and delay that by over 100 K. Near or below the simulated amounts of C*, DFT's layers rebuild the face or react, so their saturation is unsure, and a real face may go on reacting.", "rev-vdW-DF2": 823.0, "r²SCAN+rVV10": 873.0, "optB88-vdW": 823.0}, {"member": "Mo((CH3)3CN)2Cl2", "note": "No temperature can be given in RPBE. With shared crowding, none. The precursor's carbon has no sink in the model's main runs, so any that stays shuts the face, and limits the growth by assumption. A lack of deposition by the precursor alone, or a window's upper end, is therefore no sign that it's stable. In the other limit, if its carbon can also become graphite with no barrier, which may be too easy, the precursor alone first goes on depositing at 625 °C in rev-vdW-DF2. Only bare C atoms and chains become graphite, so any other fragments can jam the face, and delay that by over 100 K.", "rev-vdW-DF2": 898.0, "r²SCAN+rVV10": 873.0, "optB88-vdW": 898.0}, {"member": "Mo(C6H6)(CO)3", "note": "The precursor's carbon has no sink in the model's main runs, so any that stays shuts the face, and limits the growth by assumption. A lack of deposition by the precursor alone, or a window's upper end, is therefore no sign that it's stable. In the other limit, if its carbon can also become graphite with no barrier, which may be too easy, the precursor alone first goes on depositing at 225 °C in rev-vdW-DF2. Only bare C atoms and chains become graphite, so any other fragments can jam the face, and delay that by over 100 K.", "rev-vdW-DF2": 498.0, "r²SCAN+rVV10": 523.0, "optB88-vdW": 498.0, "RPBE": 373.0}, {"member": "Mo(C6H6)2", "note": "Perhaps lower in RPBE. The precursor's carbon has no sink in the model's main runs, so any that stays shuts the face, and limits the growth by assumption. A lack of deposition by the precursor alone, or a window's upper end, is therefore no sign that it's stable. In the other limit, if its carbon can also become graphite with no barrier, which may be too easy, the precursor alone first goes on depositing at 150 °C in rev-vdW-DF2. Only bare C atoms and chains become graphite, so any other fragments can jam the face, and delay that by over 100 K.", "rev-vdW-DF2": 423.0, "r²SCAN+rVV10": 423.0, "optB88-vdW": 423.0}, {"member": "Mo(CH2CHCH2)4", "note": "As the precursor lands, a ligand already lets go of much of its hold on the metal, so its binding includes that, and its first barriers aren't those of the whole molecule. Whether a search finds such a form is partly chance, and can make similar precursors' binding differ by over 2 eV. The precursor's carbon has no sink in the model's main runs, so any that stays shuts the face, and limits the growth by assumption. A lack of deposition by the precursor alone, or a window's upper end, is therefore no sign that it's stable. In the other limit, if its carbon can also become graphite with no barrier, which may be too easy, the precursor alone first goes on depositing at 225 °C in rev-vdW-DF2. Only bare C atoms and chains become graphite, so any other fragments can jam the face, and delay that by over 100 K.", "rev-vdW-DF2": 498.0, "r²SCAN+rVV10": 523.0, "optB88-vdW": 448.0, "RPBE": 448.0}, {"member": "Mo(CH2CHCH2)Cp(CO)2", "note": "With shared crowding, 748 K. As the precursor lands, a ligand already lets go of much of its hold on the metal, so its binding includes that, and its first barriers aren't those of the whole molecule. Whether a search finds such a form is partly chance, and can make similar precursors' binding differ by over 2 eV. The precursor's carbon has no sink in the model's main runs, so any that stays shuts the face, and limits the growth by assumption. A lack of deposition by the precursor alone, or a window's upper end, is therefore no sign that it's stable. In the other limit, if its carbon can also become graphite with no barrier, which may be too easy, the precursor alone first goes on depositing at 525 °C in rev-vdW-DF2. Only bare C atoms and chains become graphite, so any other fragments can jam the face, and delay that by over 100 K.", "rev-vdW-DF2": 798.0, "r²SCAN+rVV10": 873.0, "optB88-vdW": 823.0}, {"member": "Mo(CH2CHCHCH2)3", "note": "As the precursor lands, a ligand already lets go of much of its hold on the metal, so its binding includes that, and its first barriers aren't those of the whole molecule. Whether a search finds such a form is partly chance, and can make similar precursors' binding differ by over 2 eV. The precursor's carbon has no sink in the model's main runs, so any that stays shuts the face, and limits the growth by assumption. A lack of deposition by the precursor alone, or a window's upper end, is therefore no sign that it's stable. In the other limit, if its carbon can also become graphite with no barrier, which may be too easy, the precursor alone first goes on depositing at 125 °C in rev-vdW-DF2. Only bare C atoms and chains become graphite, so any other fragments can jam the face, and delay that by over 100 K.", "rev-vdW-DF2": 398.0, "r²SCAN+rVV10": 423.0, "optB88-vdW": 348.0, "RPBE": 348.0}, {"member": "Mo(CO)6", "note": "Perhaps lower in RPBE. The precursor's carbon has no sink in the model's main runs, so any that stays shuts the face, and limits the growth by assumption. A lack of deposition by the precursor alone, or a window's upper end, is therefore no sign that it's stable. In the other limit, if its carbon can also become graphite with no barrier, which may be too easy, the precursor alone first goes on depositing at 125 °C in rev-vdW-DF2. Only bare C atoms and chains become graphite, so any other fragments can jam the face, and delay that by over 100 K. Near or below the simulated amounts of O*, DFT's layers rebuild the face or react, so their saturation is unsure, and a real face may go on reacting.", "rev-vdW-DF2": 398.0, "r²SCAN+rVV10": 423.0, "optB88-vdW": 398.0}, {"member": "Mo(N(CH3)2)4", "note": "No temperature can be given in RPBE. The precursor's carbon has no sink in the model's main runs, so any that stays shuts the face, and limits the growth by assumption. A lack of deposition by the precursor alone, or a window's upper end, is therefore no sign that it's stable. In the other limit, if its carbon can also become graphite with no barrier, which may be too easy, the precursor alone first goes on depositing at 525 °C in rev-vdW-DF2. Only bare C atoms and chains become graphite, so any other fragments can jam the face, and delay that by over 100 K.", "rev-vdW-DF2": 798.0, "r²SCAN+rVV10": 848.0, "optB88-vdW": 798.0}, {"member": "Mo(PhEt)2", "note": "No temperature can be given in RPBE. The precursor's carbon has no sink in the model's main runs, so any that stays shuts the face, and limits the growth by assumption. A lack of deposition by the precursor alone, or a window's upper end, is therefore no sign that it's stable. In the other limit, if its carbon can also become graphite with no barrier, which may be too easy, the precursor alone first goes on depositing at 200 °C in rev-vdW-DF2. Only bare C atoms and chains become graphite, so any other fragments can jam the face, and delay that by over 100 K.", "rev-vdW-DF2": 473.0, "r²SCAN+rVV10": 523.0, "optB88-vdW": 473.0}, {"member": "Mo(PhMe)2", "note": "No temperature can be given in RPBE. The precursor's carbon has no sink in the model's main runs, so any that stays shuts the face, and limits the growth by assumption. A lack of deposition by the precursor alone, or a window's upper end, is therefore no sign that it's stable. In the other limit, if its carbon can also become graphite with no barrier, which may be too easy, the precursor alone first goes on depositing at 100 °C in rev-vdW-DF2. Only bare C atoms and chains become graphite, so any other fragments can jam the face, and delay that by over 100 K.", "rev-vdW-DF2": 373.0, "r²SCAN+rVV10": 373.0, "optB88-vdW": 373.0}, {"member": "Mo(acac)3", "note": "No temperature can be given in r²SCAN+rVV10 and RPBE. As the precursor lands, a ligand already lets go of much of its hold on the metal, so its binding includes that, and its first barriers aren't those of the whole molecule. Whether a search finds such a form is partly chance, and can make similar precursors' binding differ by over 2 eV. The precursor's carbon has no sink in the model's main runs, so any that stays shuts the face, and limits the growth by assumption. A lack of deposition by the precursor alone, or a window's upper end, is therefore no sign that it's stable. In the other limit, if its carbon can also become graphite with no barrier, which may be too easy, the precursor alone first goes on depositing at 625 °C in rev-vdW-DF2. Only bare C atoms and chains become graphite, so any other fragments can jam the face, and delay that by over 100 K.", "rev-vdW-DF2": 898.0, "optB88-vdW": 898.0}, {"member": "MoCp(CO)2(NO)", "note": "The precursor's carbon has no sink in the model's main runs, so any that stays shuts the face, and limits the growth by assumption. A lack of deposition by the precursor alone, or a window's upper end, is therefore no sign that it's stable. In the other limit, if its carbon can also become graphite with no barrier, which may be too easy, the precursor alone first goes on depositing at 575 °C in rev-vdW-DF2. Only bare C atoms and chains become graphite, so any other fragments can jam the face, and delay that by over 100 K.", "rev-vdW-DF2": 848.0, "r²SCAN+rVV10": 923.0, "optB88-vdW": 823.0, "RPBE": 873.0}, {"member": "MoCp2Cl2", "note": "As the precursor lands, a ligand already lets go of much of its hold on the metal, so its binding includes that, and its first barriers aren't those of the whole molecule. Whether a search finds such a form is partly chance, and can make similar precursors' binding differ by over 2 eV. The precursor's carbon has no sink in the model's main runs, so any that stays shuts the face, and limits the growth by assumption. A lack of deposition by the precursor alone, or a window's upper end, is therefore no sign that it's stable. In the other limit, if its carbon can also become graphite with no barrier, which may be too easy, the precursor alone first goes on depositing at 400 °C in rev-vdW-DF2. Only bare C atoms and chains become graphite, so any other fragments can jam the face, and delay that by over 100 K.", "rev-vdW-DF2": 673.0, "r²SCAN+rVV10": 548.0, "optB88-vdW": 673.0, "RPBE": 698.0}, {"member": "MoH2(EtCp)2", "note": "As the precursor lands, a ligand already lets go of much of its hold on the metal, so its binding includes that, and its first barriers aren't those of the whole molecule. Whether a search finds such a form is partly chance, and can make similar precursors' binding differ by over 2 eV. The precursor's carbon has no sink in the model's main runs, so any that stays shuts the face, and limits the growth by assumption. A lack of deposition by the precursor alone, or a window's upper end, is therefore no sign that it's stable. In the other limit, if its carbon can also become graphite with no barrier, which may be too easy, the precursor alone first goes on depositing at 200 °C in rev-vdW-DF2. Only bare C atoms and chains become graphite, so any other fragments can jam the face, and delay that by over 100 K.", "rev-vdW-DF2": 473.0, "r²SCAN+rVV10": 498.0, "optB88-vdW": 473.0, "RPBE": 423.0}, {"member": "MoH2Cp2", "note": "With shared crowding, 473 K. As the precursor lands, a ligand already lets go of much of its hold on the metal, so its binding includes that, and its first barriers aren't those of the whole molecule. Whether a search finds such a form is partly chance, and can make similar precursors' binding differ by over 2 eV. The precursor's carbon has no sink in the model's main runs, so any that stays shuts the face, and limits the growth by assumption. A lack of deposition by the precursor alone, or a window's upper end, is therefore no sign that it's stable. In the other limit, if its carbon can also become graphite with no barrier, which may be too easy, the precursor alone first goes on depositing at 75 °C in rev-vdW-DF2. Only bare C atoms and chains become graphite, so any other fragments can jam the face, and delay that by over 100 K.", "rev-vdW-DF2": 348.0, "r²SCAN+rVV10": 373.0, "optB88-vdW": 448.0, "RPBE": 373.0}, {"member": "MoHCp(CO)3", "note": "With shared crowding, 473 K. The precursor's carbon has no sink in the model's main runs, so any that stays shuts the face, and limits the growth by assumption. A lack of deposition by the precursor alone, or a window's upper end, is therefore no sign that it's stable. In the other limit, if its carbon can also become graphite with no barrier, which may be too easy, the precursor alone first goes on depositing at 250 °C in rev-vdW-DF2. Only bare C atoms and chains become graphite, so any other fragments can jam the face, and delay that by over 100 K.", "rev-vdW-DF2": 523.0, "r²SCAN+rVV10": 548.0, "optB88-vdW": 498.0, "RPBE": 423.0}, {"member": "MoO2(acac)2", "note": "No temperature can be given in r²SCAN+rVV10 and RPBE. The precursor's carbon has no sink in the model's main runs, so any that stays shuts the face, and limits the growth by assumption. A lack of deposition by the precursor alone, or a window's upper end, is therefore no sign that it's stable. In the other limit, if its carbon can also become graphite with no barrier, which may be too easy, the precursor alone first goes on depositing at 625 °C in rev-vdW-DF2. Only bare C atoms and chains become graphite, so any other fragments can jam the face, and delay that by over 100 K.", "rev-vdW-DF2": 898.0, "optB88-vdW": 898.0}]}, {"quantity": "the width of the film's window of self-limited growth up to 400 °C, in K (25 for each temperature in it)", "methods_and_checks": ["Our own mean-field simulations of thermal ALD on one face of the film, every 25 °C from 50 to 650 °C, with rate constants from plane-wave DFT: rev-vdW-DF2's structures and vibrations, and each functional's single points. Doses are 10 Pa of the precursor for 2 s and 100 Pa of each co-reactant for 10 s. optB88-vdW is close kin to rev-vdW-DF2, and RPBE has no dispersion, which can give a molecule a false barrier to landing. The model has only the film's own surface and buries free carbon only where a quantity says so, so it can miss the decomposition that ends a real window. It assumes that by-products never return, so that an uphill cycle can run, that a dose of Si or B limits itself, and that just one layer of a compound film can react in a cycle, and mixes freely. It also assumes that H and a co-reactant's own species don't crowd the precursor's, though in DFT's layers they do. Many windows rest on that, so a note gives rev-vdW-DF2's value with shared crowding where it differs. Each cycle has its own list of steps, whose choice can change a carbon-bearing precursor's growth hundreds of times, and decide whether there is any. A full layer can jam, since a step's products need their whole size in it, which can give a false lack of growth. Growth can be very sensitive to those sizes: making one residue 7% smaller cut one cycle's a hundredfold, and giving fragments that differ only in H their own sizes, in place of one, moved some onsets by over 200 K, in several functionals alike. Growth counts as the film's where it's near its composition, the precursor doesn't go on depositing with its residues, and no one foreign solid stays favoured, with over one atom a nm² of its foreign elements on the face, through all the doses (in unlimited growth, the precursor's) of the last cycle, or of most of the last ones where they swing. One usually is after some dose, so a real film may be impure. Growth doesn't count as self-limited where a longer dose of the precursor, or of a co-reactant with Al or Zn, was found to raise the deposit steeply, to several layers. All four functionals put every checked deposition from a halide, a carbonyl or RuO4 too far uphill, by about half of its enthalpy's mean size, so a lack of growth, or etching, may be false even where they agree. This model missed our pass mark against published processes (70% of each outcome right, and temperatures within 50 K, better than guessing their median and 75% in order). So did an earlier version, whose cases guided its changes. It ran at its own doses, on flat faces, and is fitted to no case, but wasn't built blind to any. Growth counted, self-limited or not, at any temperature that the paper tried, unless one foreign solid stayed favoured. The figures are rev-vdW-DF2's. Its new cases are too few for a pass. Of 6 processes that grew the metal, it grew it in 3, but all of those are just old cases with one more dose. In 6 that grew an oxide or a nitride, it grew no metal, but nothing else either. For 7 precursors, its temperatures of decomposition were a mean 219 K from the published ones (42% of the absolute temperature; +162 K with its sign), or 120 K (23%; +40 K) if their carbon can become graphite, against 85 K for guessing their median. Many of the published ones are only upper bounds, and one is disputed. On the old cases, which are no test of the changes, it grew the metal in 19 of the 24 that did (RPBE in 4, and rev-vdW-DF2 in 2 if every adsorbate crowds every other), and wrongly in 3 of the 11 that didn't. It was off by 78 K (16%; +58 K) in 18 lowest reported temperatures of growth, against 47 K for guessing, and by 267 K (50%; +255 K) in 8 of decomposition, or 126 K (24%; +37 K) with graphite, against 86 K. Temperatures outside 50 to 650 °C count as those ends, and without graphite 9 of the 15 precursors didn't decompose below 650 °C. Most of the processes that grew the metal burn the ligands of Ru, Rh or Ir, and none confirms the model's growth from a chloride, or of a silicide or an aluminide. The model also missed our pass mark on published processes for Co, Cu, Ni, Pt, W and four nitrides, with no silicide or aluminide among them. They were listed beforehand, but the model was then changed after runs on closely related cycles, and a few weren't calculated. In rev-vdW-DF2 it grew the metal in 13 of 15 that did (7 if every adsorbate crowds every other, and 4 in RPBE), though two of those were only a Cu precursor's own decomposition. The count stayed at 13 until more of nitrogen's steps were added, which made it 14, but that came after these results had been seen, so the gain is no test. It grew the metal in just 2 of 12 more that had been set aside as poorer tests. It grew a conducting nitride in 2 of 10 that did, and only from 450 °C. Of 28 that gave an oxide, another nitride or nothing, it wrongly grew the conductor in 11 (4 with that crowding), and nothing in 14. With O₂ or O₃ as the only co-reactant, all 12 processes of Co, Cu, Ni and W really gave oxides, but it gave the metal in 7. It was off by a mean 122 K (23% of the absolute temperature; +89 K with its sign) in 11 lowest reported temperatures of growth, most of all on the nitrides, against 79 K for guessing their median. In 11 temperatures of decomposition, many only bounds and none on Cu or Ni, it was off by 264 K (51%; +264 K), or 135 K (26%; +84 K) with graphite, against 66 K. Those figures count as 650 °C the 2 that didn't grow below that, and the 7 that didn't decompose (1 with graphite)."], "members": [{"member": "Mo((CH3)3CN)2(N(CH3)2)2", "note": "The precursor's carbon has no sink in the model's main runs, so any that stays shuts the face, and limits the growth by assumption. A lack of deposition by the precursor alone, or a window's upper end, is therefore no sign that it's stable. In the other limit, if its carbon can also become graphite with no barrier, which may be too easy, the precursor alone first goes on depositing at 550 °C in rev-vdW-DF2. Only bare C atoms and chains become graphite, so any other fragments can jam the face, and delay that by over 100 K. Near or below the simulated amounts of C*, DFT's layers rebuild the face or react, so their saturation is unsure, and a real face may go on reacting.", "rev-vdW-DF2": 0.0, "r²SCAN+rVV10": 0.0, "optB88-vdW": 0.0, "RPBE": 0.0}, {"member": "Mo((CH3)3CN)2Cl2", "note": "The precursor's carbon has no sink in the model's main runs, so any that stays shuts the face, and limits the growth by assumption. A lack of deposition by the precursor alone, or a window's upper end, is therefore no sign that it's stable. In the other limit, if its carbon can also become graphite with no barrier, which may be too easy, the precursor alone first goes on depositing at 625 °C in rev-vdW-DF2. Only bare C atoms and chains become graphite, so any other fragments can jam the face, and delay that by over 100 K.", "rev-vdW-DF2": 0.0, "r²SCAN+rVV10": 0.0, "optB88-vdW": 0.0, "RPBE": 0.0}, {"member": "Mo(C6H6)(CO)3", "note": "The precursor's carbon has no sink in the model's main runs, so any that stays shuts the face, and limits the growth by assumption. A lack of deposition by the precursor alone, or a window's upper end, is therefore no sign that it's stable. In the other limit, if its carbon can also become graphite with no barrier, which may be too easy, the precursor alone first goes on depositing at 225 °C in rev-vdW-DF2. Only bare C atoms and chains become graphite, so any other fragments can jam the face, and delay that by over 100 K. Growth counts as self-limited at 200 to 275 °C in RPBE, though it's unlimited at a lower temperature. Only thresholds tell the two apart, so it may still rise in step with the dose.", "rev-vdW-DF2": 0.0, "r²SCAN+rVV10": 0.0, "optB88-vdW": 0.0, "RPBE": 0.0}, {"member": "Mo(C6H6)2", "note": "The precursor's carbon has no sink in the model's main runs, so any that stays shuts the face, and limits the growth by assumption. A lack of deposition by the precursor alone, or a window's upper end, is therefore no sign that it's stable. In the other limit, if its carbon can also become graphite with no barrier, which may be too easy, the precursor alone first goes on depositing at 150 °C in rev-vdW-DF2. Only bare C atoms and chains become graphite, so any other fragments can jam the face, and delay that by over 100 K.", "rev-vdW-DF2": 0.0, "r²SCAN+rVV10": 0.0, "optB88-vdW": 0.0, "RPBE": 0.0}, {"member": "Mo(CH2CHCH2)4", "note": "As the precursor lands, a ligand already lets go of much of its hold on the metal, so its binding includes that, and its first barriers aren't those of the whole molecule. Whether a search finds such a form is partly chance, and can make similar precursors' binding differ by over 2 eV. The precursor's carbon has no sink in the model's main runs, so any that stays shuts the face, and limits the growth by assumption. A lack of deposition by the precursor alone, or a window's upper end, is therefore no sign that it's stable. In the other limit, if its carbon can also become graphite with no barrier, which may be too easy, the precursor alone first goes on depositing at 225 °C in rev-vdW-DF2. Only bare C atoms and chains become graphite, so any other fragments can jam the face, and delay that by over 100 K.", "rev-vdW-DF2": 0.0, "r²SCAN+rVV10": 0.0, "optB88-vdW": 0.0, "RPBE": 0.0}, {"member": "Mo(CH2CHCH2)Cp(CO)2", "note": "As the precursor lands, a ligand already lets go of much of its hold on the metal, so its binding includes that, and its first barriers aren't those of the whole molecule. Whether a search finds such a form is partly chance, and can make similar precursors' binding differ by over 2 eV. The precursor's carbon has no sink in the model's main runs, so any that stays shuts the face, and limits the growth by assumption. A lack of deposition by the precursor alone, or a window's upper end, is therefore no sign that it's stable. In the other limit, if its carbon can also become graphite with no barrier, which may be too easy, the precursor alone first goes on depositing at 525 °C in rev-vdW-DF2. Only bare C atoms and chains become graphite, so any other fragments can jam the face, and delay that by over 100 K.", "rev-vdW-DF2": 0.0, "r²SCAN+rVV10": 0.0, "optB88-vdW": 0.0, "RPBE": 0.0}, {"member": "Mo(CH2CHCHCH2)3", "note": "As the precursor lands, a ligand already lets go of much of its hold on the metal, so its binding includes that, and its first barriers aren't those of the whole molecule. Whether a search finds such a form is partly chance, and can make similar precursors' binding differ by over 2 eV. The precursor's carbon has no sink in the model's main runs, so any that stays shuts the face, and limits the growth by assumption. A lack of deposition by the precursor alone, or a window's upper end, is therefore no sign that it's stable. In the other limit, if its carbon can also become graphite with no barrier, which may be too easy, the precursor alone first goes on depositing at 125 °C in rev-vdW-DF2. Only bare C atoms and chains become graphite, so any other fragments can jam the face, and delay that by over 100 K.", "rev-vdW-DF2": 0.0, "r²SCAN+rVV10": 0.0, "optB88-vdW": 0.0, "RPBE": 0.0}, {"member": "Mo(CO)6", "note": "The precursor's carbon has no sink in the model's main runs, so any that stays shuts the face, and limits the growth by assumption. A lack of deposition by the precursor alone, or a window's upper end, is therefore no sign that it's stable. In the other limit, if its carbon can also become graphite with no barrier, which may be too easy, the precursor alone first goes on depositing at 125 °C in rev-vdW-DF2. Only bare C atoms and chains become graphite, so any other fragments can jam the face, and delay that by over 100 K. Near or below the simulated amounts of O*, DFT's layers rebuild the face or react, so their saturation is unsure, and a real face may go on reacting.", "rev-vdW-DF2": 0.0, "r²SCAN+rVV10": 0.0, "optB88-vdW": 0.0, "RPBE": 0.0}, {"member": "Mo(N(CH3)2)4", "note": "The precursor's carbon has no sink in the model's main runs, so any that stays shuts the face, and limits the growth by assumption. A lack of deposition by the precursor alone, or a window's upper end, is therefore no sign that it's stable. In the other limit, if its carbon can also become graphite with no barrier, which may be too easy, the precursor alone first goes on depositing at 525 °C in rev-vdW-DF2. Only bare C atoms and chains become graphite, so any other fragments can jam the face, and delay that by over 100 K.", "rev-vdW-DF2": 0.0, "r²SCAN+rVV10": 0.0, "optB88-vdW": 0.0, "RPBE": 0.0}, {"member": "Mo(PF3)6", "rev-vdW-DF2": 0.0, "r²SCAN+rVV10": 0.0, "optB88-vdW": 0.0, "RPBE": 0.0}, {"member": "Mo(PhEt)2", "note": "The precursor's carbon has no sink in the model's main runs, so any that stays shuts the face, and limits the growth by assumption. A lack of deposition by the precursor alone, or a window's upper end, is therefore no sign that it's stable. In the other limit, if its carbon can also become graphite with no barrier, which may be too easy, the precursor alone first goes on depositing at 200 °C in rev-vdW-DF2. Only bare C atoms and chains become graphite, so any other fragments can jam the face, and delay that by over 100 K.", "rev-vdW-DF2": 0.0, "r²SCAN+rVV10": 0.0, "optB88-vdW": 0.0, "RPBE": 0.0}, {"member": "Mo(PhMe)2", "note": "The precursor's carbon has no sink in the model's main runs, so any that stays shuts the face, and limits the growth by assumption. A lack of deposition by the precursor alone, or a window's upper end, is therefore no sign that it's stable. In the other limit, if its carbon can also become graphite with no barrier, which may be too easy, the precursor alone first goes on depositing at 100 °C in rev-vdW-DF2. Only bare C atoms and chains become graphite, so any other fragments can jam the face, and delay that by over 100 K.", "rev-vdW-DF2": 0.0, "r²SCAN+rVV10": 0.0, "optB88-vdW": 0.0, "RPBE": 0.0}, {"member": "Mo(acac)3", "note": "As the precursor lands, a ligand already lets go of much of its hold on the metal, so its binding includes that, and its first barriers aren't those of the whole molecule. Whether a search finds such a form is partly chance, and can make similar precursors' binding differ by over 2 eV. The precursor's carbon has no sink in the model's main runs, so any that stays shuts the face, and limits the growth by assumption. A lack of deposition by the precursor alone, or a window's upper end, is therefore no sign that it's stable. In the other limit, if its carbon can also become graphite with no barrier, which may be too easy, the precursor alone first goes on depositing at 625 °C in rev-vdW-DF2. Only bare C atoms and chains become graphite, so any other fragments can jam the face, and delay that by over 100 K.", "rev-vdW-DF2": 0.0, "r²SCAN+rVV10": 0.0, "optB88-vdW": 0.0, "RPBE": 0.0}, {"member": "MoBr4", "note": "Up to 400 °C the film is etched as MoBr3 in only some functionals (375 to 400 °C in RPBE), so that may be their error. At 375 °C that gas's vapour pressure is about 1e-4 Pa in rev-vdW-DF2, 1e-6 Pa in r²SCAN+rVV10, 1e-5 Pa in optB88-vdW and 1e7 Pa in RPBE.", "rev-vdW-DF2": 0.0, "r²SCAN+rVV10": 0.0, "optB88-vdW": 0.0, "RPBE": 0.0}, {"member": "MoCl4", "note": "Up to 400 °C the film is etched as MoCl3 in only some functionals (375 to 400 °C in RPBE), so that may be their error. At 375 °C that gas's vapour pressure is about 1e-4 Pa in rev-vdW-DF2, 1e-5 Pa in r²SCAN+rVV10, 1e-5 Pa in optB88-vdW and 1e8 Pa in RPBE.", "rev-vdW-DF2": 0.0, "r²SCAN+rVV10": 0.0, "optB88-vdW": 0.0, "RPBE": 0.0}, {"member": "MoCl5", "note": "MoCl4 leaves as fast as its vapour pressure in the model allows at 50 °C in optB88-vdW. That rate is an upper bound, and the pressure can be several powers of ten off, so any etching, onset or end of growth there is unsure. Up to 400 °C the film is etched as MoCl4 in only some functionals (400 °C in RPBE), so that may be their error.", "rev-vdW-DF2": 0.0, "r²SCAN+rVV10": 0.0, "optB88-vdW": 0.0, "RPBE": 0.0}, {"member": "MoCp(CO)2(NO)", "note": "The precursor's carbon has no sink in the model's main runs, so any that stays shuts the face, and limits the growth by assumption. A lack of deposition by the precursor alone, or a window's upper end, is therefore no sign that it's stable. In the other limit, if its carbon can also become graphite with no barrier, which may be too easy, the precursor alone first goes on depositing at 575 °C in rev-vdW-DF2. Only bare C atoms and chains become graphite, so any other fragments can jam the face, and delay that by over 100 K.", "rev-vdW-DF2": 0.0, "r²SCAN+rVV10": 0.0, "optB88-vdW": 0.0, "RPBE": 0.0}, {"member": "MoCp2Cl2", "note": "As the precursor lands, a ligand already lets go of much of its hold on the metal, so its binding includes that, and its first barriers aren't those of the whole molecule. Whether a search finds such a form is partly chance, and can make similar precursors' binding differ by over 2 eV. The precursor's carbon has no sink in the model's main runs, so any that stays shuts the face, and limits the growth by assumption. A lack of deposition by the precursor alone, or a window's upper end, is therefore no sign that it's stable. In the other limit, if its carbon can also become graphite with no barrier, which may be too easy, the precursor alone first goes on depositing at 400 °C in rev-vdW-DF2. Only bare C atoms and chains become graphite, so any other fragments can jam the face, and delay that by over 100 K.", "rev-vdW-DF2": 0.0, "r²SCAN+rVV10": 0.0, "optB88-vdW": 0.0, "RPBE": 0.0}, {"member": "MoF5", "note": "MoF4 leaves as fast as its vapour pressure in the model allows at 100 °C in rev-vdW-DF2; 175 to 225 °C in r²SCAN+rVV10; 150 to 175 °C in optB88-vdW. That rate is an upper bound, and the pressure can be several powers of ten off, so any etching, onset or end of growth there is unsure. Up to 400 °C the film is etched as MoF4 in only some functionals (350 to 400 °C in RPBE), so that may be their error.", "rev-vdW-DF2": 0.0, "r²SCAN+rVV10": 0.0, "optB88-vdW": 0.0, "RPBE": 0.0}, {"member": "MoF6", "rev-vdW-DF2": 0.0, "r²SCAN+rVV10": 0.0, "optB88-vdW": 0.0, "RPBE": 0.0}, {"member": "MoH2(EtCp)2", "note": "As the precursor lands, a ligand already lets go of much of its hold on the metal, so its binding includes that, and its first barriers aren't those of the whole molecule. Whether a search finds such a form is partly chance, and can make similar precursors' binding differ by over 2 eV. The precursor's carbon has no sink in the model's main runs, so any that stays shuts the face, and limits the growth by assumption. A lack of deposition by the precursor alone, or a window's upper end, is therefore no sign that it's stable. In the other limit, if its carbon can also become graphite with no barrier, which may be too easy, the precursor alone first goes on depositing at 200 °C in rev-vdW-DF2. Only bare C atoms and chains become graphite, so any other fragments can jam the face, and delay that by over 100 K.", "rev-vdW-DF2": 0.0, "r²SCAN+rVV10": 0.0, "optB88-vdW": 0.0, "RPBE": 0.0}, {"member": "MoH2Cp2", "note": "As the precursor lands, a ligand already lets go of much of its hold on the metal, so its binding includes that, and its first barriers aren't those of the whole molecule. Whether a search finds such a form is partly chance, and can make similar precursors' binding differ by over 2 eV. The precursor's carbon has no sink in the model's main runs, so any that stays shuts the face, and limits the growth by assumption. A lack of deposition by the precursor alone, or a window's upper end, is therefore no sign that it's stable. In the other limit, if its carbon can also become graphite with no barrier, which may be too easy, the precursor alone first goes on depositing at 75 °C in rev-vdW-DF2. Only bare C atoms and chains become graphite, so any other fragments can jam the face, and delay that by over 100 K.", "rev-vdW-DF2": 0.0, "r²SCAN+rVV10": 0.0, "optB88-vdW": 0.0, "RPBE": 0.0}, {"member": "MoHCp(CO)3", "note": "The precursor's carbon has no sink in the model's main runs, so any that stays shuts the face, and limits the growth by assumption. A lack of deposition by the precursor alone, or a window's upper end, is therefore no sign that it's stable. In the other limit, if its carbon can also become graphite with no barrier, which may be too easy, the precursor alone first goes on depositing at 250 °C in rev-vdW-DF2. Only bare C atoms and chains become graphite, so any other fragments can jam the face, and delay that by over 100 K.", "rev-vdW-DF2": 0.0, "r²SCAN+rVV10": 0.0, "optB88-vdW": 0.0, "RPBE": 0.0}, {"member": "MoI4", "note": "MoI3 leaves as fast as its vapour pressure in the model allows at 400 to 425 °C in rev-vdW-DF2; 425 to 525 °C in r²SCAN+rVV10; 425 to 450 °C in optB88-vdW. That rate is an upper bound, and the pressure can be several powers of ten off, so any etching, onset or end of growth there is unsure. In rev-vdW-DF2 MoI4's dose is over 10,000 times its vapour pressure at 50 to 75 °C, so it would probably just condense there. The model doesn't let it, so any growth there may be false. Whether the film grows up to 400 °C in rev-vdW-DF2 is reversed if a metal atom can join or leave the film with one halogen, as at a kink.", "rev-vdW-DF2": 0.0, "r²SCAN+rVV10": 0.0, "optB88-vdW": 0.0, "RPBE": 0.0}, {"member": "MoO2(acac)2", "note": "The precursor's carbon has no sink in the model's main runs, so any that stays shuts the face, and limits the growth by assumption. A lack of deposition by the precursor alone, or a window's upper end, is therefore no sign that it's stable. In the other limit, if its carbon can also become graphite with no barrier, which may be too easy, the precursor alone first goes on depositing at 625 °C in rev-vdW-DF2. Only bare C atoms and chains become graphite, so any other fragments can jam the face, and delay that by over 100 K.", "rev-vdW-DF2": 0.0, "r²SCAN+rVV10": 0.0, "optB88-vdW": 0.0, "RPBE": 0.0}, {"member": "MoO2Br2", "note": "Near or below the simulated amounts of O*, DFT's layers rebuild the face or react, so their saturation is unsure, and a real face may go on reacting.", "rev-vdW-DF2": 0.0, "r²SCAN+rVV10": 0.0, "optB88-vdW": 0.0, "RPBE": 0.0}, {"member": "MoO2Cl2", "note": "Near or below the simulated amounts of O*, DFT's layers rebuild the face or react, so their saturation is unsure, and a real face may go on reacting.", "rev-vdW-DF2": 0.0, "r²SCAN+rVV10": 0.0, "optB88-vdW": 0.0, "RPBE": 0.0}, {"member": "MoO2F2", "note": "Near or below the simulated amounts of O*, DFT's layers rebuild the face or react, so their saturation is unsure, and a real face may go on reacting.", "rev-vdW-DF2": 0.0, "r²SCAN+rVV10": 0.0, "optB88-vdW": 0.0, "RPBE": 0.0}, {"member": "MoO2I2", "note": "In rev-vdW-DF2 MoO2I2's dose is over 10,000 times its vapour pressure at 50 to 75 °C, so it would probably just condense there. The model doesn't let it, so any growth there may be false. Near or below the simulated amounts of O*, DFT's layers rebuild the face or react, so their saturation is unsure, and a real face may go on reacting.", "rev-vdW-DF2": 0.0, "r²SCAN+rVV10": 0.0, "optB88-vdW": 0.0, "RPBE": 0.0}, {"member": "MoOCl3", "note": "MoCl3 or MoCl4 or MoOCl2 leaves as fast as its vapour pressure in the model allows at 50 to 150 and 350 to 375 °C in optB88-vdW. That rate is an upper bound, and the pressure can be several powers of ten off, so any etching, onset or end of growth there is unsure. Growth counts as self-limited at 525 to 650 °C in rev-vdW-DF2, though it's unlimited at a lower temperature. Only thresholds tell the two apart, so it may still rise in step with the dose. Up to 400 °C the film is etched as MoCl4 in only some functionals (375 to 400 °C in RPBE), so that may be their error. Up to 400 °C the film is etched as MoO2Cl2 in only some functionals (325 to 350 °C in RPBE), so that may be their error. Near or below the simulated amounts of O*, DFT's layers rebuild the face or react, so their saturation is unsure, and a real face may go on reacting.", "rev-vdW-DF2": 0.0, "r²SCAN+rVV10": 0.0, "optB88-vdW": 0.0, "RPBE": 0.0}, {"member": "MoOCl4", "note": "Near or below the simulated amounts of O*, DFT's layers rebuild the face or react, so their saturation is unsure, and a real face may go on reacting.", "rev-vdW-DF2": 0.0, "r²SCAN+rVV10": 0.0, "optB88-vdW": 0.0, "RPBE": 0.0}, {"member": "MoOF4", "note": "Up to 400 °C the film is etched as MoF4 in only some functionals (400 °C in RPBE), so that may be their error. Near or below the simulated amounts of O*, DFT's layers rebuild the face or react, so their saturation is unsure, and a real face may go on reacting.", "rev-vdW-DF2": 0.0, "r²SCAN+rVV10": 0.0, "optB88-vdW": 0.0, "RPBE": 0.0}], "agreement": {"margin": 25.0, "all methods but RPBE": {"on_each_member's_sign": {"agree": 0, "disagree": 0, "too_close_to_tell": 32}, "on_each_pair's_order": {"agree": 0, "disagree": 0, "too_close_to_tell": 496}}, "all methods": {"on_each_member's_sign": {"agree": 0, "disagree": 0, "too_close_to_tell": 32}, "on_each_pair's_order": {"agree": 0, "disagree": 0, "too_close_to_tell": 496}}, "r²SCAN+rVV10 against rev-vdW-DF2": {"on_each_member's_sign": {"agree": 0, "disagree": 0, "too_close_to_tell": 32}, "on_each_pair's_order": {"agree": 0, "disagree": 0, "too_close_to_tell": 496}, "mean_difference": 0.0, "mean_absolute_difference_as_percent_of_the_mean_size": null, "mean_absolute_difference_in_changes_between_members_as_percent_of_their_mean_size": null}, "optB88-vdW against rev-vdW-DF2": {"on_each_member's_sign": {"agree": 0, "disagree": 0, "too_close_to_tell": 32}, "on_each_pair's_order": {"agree": 0, "disagree": 0, "too_close_to_tell": 496}, "mean_difference": 0.0, "mean_absolute_difference_as_percent_of_the_mean_size": null, "mean_absolute_difference_in_changes_between_members_as_percent_of_their_mean_size": null}, "RPBE against rev-vdW-DF2": {"on_each_member's_sign": {"agree": 0, "disagree": 0, "too_close_to_tell": 32}, "on_each_pair's_order": {"agree": 0, "disagree": 0, "too_close_to_tell": 496}, "mean_difference": 0.0, "mean_absolute_difference_as_percent_of_the_mean_size": null, "mean_absolute_difference_in_changes_between_members_as_percent_of_their_mean_size": null}}}]}